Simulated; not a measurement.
{"series": "Thermal ALD on Mo(110) with O3", "what_changes": "the metal's precursor", "about": "These values are gathered from the members' own records, and the series may have further members that aren't given here. A pair of members is compared in the methods that have both. The methods disagree on it if two put it in opposite orders, each by more than any stated margin, and it's otherwise too close to tell if one is within that margin. Signs are counted likewise. A percentage is null where the mean size is within the margin. Agreement between methods doesn't show that they're right.", "quantities": [{"quantity": "the lowest temperature at which the film grows, limited or not, in K", "methods_and_checks": ["Our own mean-field simulations of thermal ALD on one face of the film, every 25 °C from 50 to 650 °C, with rate constants from plane-wave DFT: rev-vdW-DF2's structures and vibrations, and each functional's single points. Doses are 10 Pa of the precursor for 2 s and 100 Pa of each co-reactant for 10 s. optB88-vdW is close kin to rev-vdW-DF2, and RPBE has no dispersion, which can give a molecule a false barrier to landing. The model has only the film's own surface and buries free carbon only where a quantity says so, so it can miss the decomposition that ends a real window. It assumes that by-products never return, so that an uphill cycle can run, that a dose of Si or B limits itself, and that just one layer of a compound film can react in a cycle, and mixes freely. It also assumes that H and a co-reactant's own species don't crowd the precursor's, though in DFT's layers they do. Many windows rest on that, so a note gives rev-vdW-DF2's value with shared crowding where it differs. Each cycle has its own list of steps, whose choice can change a carbon-bearing precursor's growth hundreds of times, and decide whether there is any. A full layer can jam, since a step's products need their whole size in it, which can give a false lack of growth. Growth can be very sensitive to those sizes: making one residue 7% smaller cut one cycle's a hundredfold, and giving fragments that differ only in H their own sizes, in place of one, moved some onsets by over 200 K, in several functionals alike. Growth counts as the film's where it's near its composition, the precursor doesn't go on depositing with its residues, and no one foreign solid stays favoured, with over one atom a nm² of its foreign elements on the face, through all the doses (in unlimited growth, the precursor's) of the last cycle, or of most of the last ones where they swing. One usually is after some dose, so a real film may be impure. Growth doesn't count as self-limited where a longer dose of the precursor, or of a co-reactant with Al or Zn, was found to raise the deposit steeply, to several layers. All four functionals put every checked deposition from a halide, a carbonyl or RuO4 too far uphill, by about half of its enthalpy's mean size, so a lack of growth, or etching, may be false even where they agree. This model missed our pass mark against published processes (70% of each outcome right, and temperatures within 50 K, better than guessing their median and 75% in order). So did an earlier version, whose cases guided its changes. It ran at its own doses, on flat faces, and is fitted to no case, but wasn't built blind to any. Growth counted, self-limited or not, at any temperature that the paper tried, unless one foreign solid stayed favoured. The figures are rev-vdW-DF2's. Its new cases are too few for a pass. Of 6 processes that grew the metal, it grew it in 3, but all of those are just old cases with one more dose. In 6 that grew an oxide or a nitride, it grew no metal, but nothing else either. For 7 precursors, its temperatures of decomposition were a mean 219 K from the published ones (42% of the absolute temperature; +162 K with its sign), or 120 K (23%; +40 K) if their carbon can become graphite, against 85 K for guessing their median. Many of the published ones are only upper bounds, and one is disputed. On the old cases, which are no test of the changes, it grew the metal in 19 of the 24 that did (RPBE in 4, and rev-vdW-DF2 in 2 if every adsorbate crowds every other), and wrongly in 3 of the 11 that didn't. It was off by 78 K (16%; +58 K) in 18 lowest reported temperatures of growth, against 47 K for guessing, and by 267 K (50%; +255 K) in 8 of decomposition, or 126 K (24%; +37 K) with graphite, against 86 K. Temperatures outside 50 to 650 °C count as those ends, and without graphite 9 of the 15 precursors didn't decompose below 650 °C. Most of the processes that grew the metal burn the ligands of Ru, Rh or Ir, and none confirms the model's growth from a chloride, or of a silicide or an aluminide. The model also missed our pass mark on published processes for Co, Cu, Ni, Pt, W and four nitrides, with no silicide or aluminide among them. They were listed beforehand, but the model was then changed after runs on closely related cycles, and a few weren't calculated. In rev-vdW-DF2 it grew the metal in 13 of 15 that did (7 if every adsorbate crowds every other, and 4 in RPBE), though two of those were only a Cu precursor's own decomposition. The count stayed at 13 until more of nitrogen's steps were added, which made it 14, but that came after these results had been seen, so the gain is no test. It grew the metal in just 2 of 12 more that had been set aside as poorer tests. It grew a conducting nitride in 2 of 10 that did, and only from 450 °C. Of 28 that gave an oxide, another nitride or nothing, it wrongly grew the conductor in 11 (4 with that crowding), and nothing in 14. With O₂ or O₃ as the only co-reactant, all 12 processes of Co, Cu, Ni and W really gave oxides, but it gave the metal in 7. It was off by a mean 122 K (23% of the absolute temperature; +89 K with its sign) in 11 lowest reported temperatures of growth, most of all on the nitrides, against 79 K for guessing their median. In 11 temperatures of decomposition, many only bounds and none on Cu or Ni, it was off by 264 K (51%; +264 K), or 135 K (26%; +84 K) with graphite, against 66 K. Those figures count as 650 °C the 2 that didn't grow below that, and the 7 that didn't decompose (1 with graphite)."], "members": [{"member": "Mo((CH3)3CN)2(N(CH3)2)2", "note": "None up to 923 K in RPBE. With shared crowding, none. At 500 °C rev-vdW-DF2 favours solid MoC after Mo((CH3)3CN)2(N(CH3)2)2, by 0.28 eV an atom; and MoO2 after O3, by 1.58 eV an atom. The model keeps such atoms on top, for another dose to remove, so a real film may be less pure, or that solid. With O2 or O3 alone, all 12 checked published processes of Co, Cu, Ni and W gave oxides, which can't grow in these cycles, so the growth of metallic Mo is probably false. The precursor's carbon has no sink in the model's main runs, so any that stays shuts the face, and limits the growth by assumption. A lack of deposition by the precursor alone, or a window's upper end, is therefore no sign that it's stable. In the other limit, if its carbon can also become graphite with no barrier, which may be too easy, the precursor alone first goes on depositing at 550 °C in rev-vdW-DF2. Only bare C atoms and chains become graphite, so any other fragments can jam the face, and delay that by over 100 K. Near or below the simulated amounts of O*, DFT's layers rebuild the face or react, so their saturation is unsure, and a real face may go on reacting.", "r²SCAN+rVV10": 873.0, "optB88-vdW": 748.0}, {"member": "Mo((CH3)3CN)2Cl2", "note": "None up to 923 K in rev-vdW-DF2, r²SCAN+rVV10, optB88-vdW and RPBE. The precursor's carbon has no sink in the model's main runs, so any that stays shuts the face, and limits the growth by assumption. A lack of deposition by the precursor alone, or a window's upper end, is therefore no sign that it's stable. In the other limit, if its carbon can also become graphite with no barrier, which may be too easy, the precursor alone first goes on depositing at 625 °C in rev-vdW-DF2. Only bare C atoms and chains become graphite, so any other fragments can jam the face, and delay that by over 100 K. Near or below the simulated amounts of O*, DFT's layers rebuild the face or react, so their saturation is unsure, and a real face may go on reacting."}, {"member": "Mo(C6H6)(CO)3", "note": "None up to 923 K in rev-vdW-DF2, r²SCAN+rVV10 and optB88-vdW. How much of it would form wasn't calculated. With O2 or O3 alone, all 12 checked published processes of Co, Cu, Ni and W gave oxides, which can't grow in these cycles, so the growth of metallic Mo is probably false. At 350 °C in rev-vdW-DF2 the deposit rises in step with the precursor's dose, though the precursor alone deposits almost nothing. That run has only the shared steps, and may crowd the precursor's own O, N or Si differently, so either result may be false. The precursor's carbon has no sink in the model's main runs, so any that stays shuts the face, and limits the growth by assumption. A lack of deposition by the precursor alone, or a window's upper end, is therefore no sign that it's stable. In the other limit, if its carbon can also become graphite with no barrier, which may be too easy, the precursor alone first goes on depositing at 225 °C in rev-vdW-DF2. Only bare C atoms and chains become graphite, so any other fragments can jam the face, and delay that by over 100 K. Growth counts as self-limited at 650 °C in RPBE, though it's unlimited at a lower temperature. Only thresholds tell the two apart, so it may still rise in step with the dose. Near or below the simulated amounts of O*, DFT's layers rebuild the face or react, so their saturation is unsure, and a real face may go on reacting.", "RPBE": 423.0}, {"member": "Mo(C6H6)2", "note": "None up to 923 K in rev-vdW-DF2, r²SCAN+rVV10, optB88-vdW and RPBE. How much of it would form wasn't calculated. With O2 or O3 alone, all 12 checked published processes of Co, Cu, Ni and W gave oxides, which can't grow in these cycles, so the growth of metallic Mo is probably false. The precursor's carbon has no sink in the model's main runs, so any that stays shuts the face, and limits the growth by assumption. A lack of deposition by the precursor alone, or a window's upper end, is therefore no sign that it's stable. In the other limit, if its carbon can also become graphite with no barrier, which may be too easy, the precursor alone first goes on depositing at 150 °C in rev-vdW-DF2. Only bare C atoms and chains become graphite, so any other fragments can jam the face, and delay that by over 100 K. Growth counts as self-limited at 525 to 650 °C in rev-vdW-DF2; 575 to 650 °C in r²SCAN+rVV10, though it's unlimited at a lower temperature. Only thresholds tell the two apart, so it may still rise in step with the dose. Growth counts as self-limited at 325 to 400 °C in RPBE, but may not be saturated, since at up to 100 K less the deposit rises steeply with a longer dose. Near or below the simulated amounts of O*, DFT's layers rebuild the face or react, so their saturation is unsure, and a real face may go on reacting."}, {"member": "Mo(CH2CHCH2)4", "note": "With shared crowding, none. At 400 °C rev-vdW-DF2 favours solid C after Mo(CH2CHCH2)4, by 0.46 eV an atom; and MoO2 after O3, by 1.65 eV an atom. The model keeps such atoms on top, for another dose to remove, so a real film may be less pure, or that solid. With O2 or O3 alone, all 12 checked published processes of Co, Cu, Ni and W gave oxides, which can't grow in these cycles, so the growth of metallic Mo is probably false. As the precursor lands, a ligand already lets go of much of its hold on the metal, so its binding includes that, and its first barriers aren't those of the whole molecule. Whether a search finds such a form is partly chance, and can make similar precursors' binding differ by over 2 eV. The precursor's carbon has no sink in the model's main runs, so any that stays shuts the face, and limits the growth by assumption. A lack of deposition by the precursor alone, or a window's upper end, is therefore no sign that it's stable. In the other limit, if its carbon can also become graphite with no barrier, which may be too easy, the precursor alone first goes on depositing at 225 °C in rev-vdW-DF2. Only bare C atoms and chains become graphite, so any other fragments can jam the face, and delay that by over 100 K. Near or below the simulated amounts of O*, DFT's layers rebuild the face or react, so their saturation is unsure, and a real face may go on reacting.", "r²SCAN+rVV10": 723.0, "optB88-vdW": 673.0}, {"member": "Mo(CH2CHCH2)Cp(CO)2", "note": "With shared crowding, none. The cycles already deposit from 473 K in rev-vdW-DF2 (solid MoO2), 473 K in r²SCAN+rVV10 (solid MoO2), 498 K in optB88-vdW (solid MoO2) and 523 K in RPBE (solid Mo4O11), and only the favouring of that solid keeps this from counting. How much of it would form wasn't calculated. At 400 °C rev-vdW-DF2 favours solid C after Mo(CH2CHCH2)Cp(CO)2, by 0.78 eV an atom; and MoO2 after O3, by 1.65 eV an atom. The model keeps such atoms on top, for another dose to remove, so a real film may be less pure, or that solid. With O2 or O3 alone, all 12 checked published processes of Co, Cu, Ni and W gave oxides, which can't grow in these cycles, so the growth of metallic Mo is probably false. As the precursor lands, a ligand already lets go of much of its hold on the metal, so its binding includes that, and its first barriers aren't those of the whole molecule. Whether a search finds such a form is partly chance, and can make similar precursors' binding differ by over 2 eV. The precursor's carbon has no sink in the model's main runs, so any that stays shuts the face, and limits the growth by assumption. A lack of deposition by the precursor alone, or a window's upper end, is therefore no sign that it's stable. In the other limit, if its carbon can also become graphite with no barrier, which may be too easy, the precursor alone first goes on depositing at 525 °C in rev-vdW-DF2. Only bare C atoms and chains become graphite, so any other fragments can jam the face, and delay that by over 100 K. Near or below the simulated amounts of O*, DFT's layers rebuild the face or react, so their saturation is unsure, and a real face may go on reacting.", "r²SCAN+rVV10": 698.0, "optB88-vdW": 673.0}, {"member": "Mo(CH2CHCHCH2)3", "note": "With shared crowding, none. How much of it would form wasn't calculated. With O2 or O3 alone, all 12 checked published processes of Co, Cu, Ni and W gave oxides, which can't grow in these cycles, so the growth of metallic Mo is probably false. As the precursor lands, a ligand already lets go of much of its hold on the metal, so its binding includes that, and its first barriers aren't those of the whole molecule. Whether a search finds such a form is partly chance, and can make similar precursors' binding differ by over 2 eV. The precursor's carbon has no sink in the model's main runs, so any that stays shuts the face, and limits the growth by assumption. A lack of deposition by the precursor alone, or a window's upper end, is therefore no sign that it's stable. In the other limit, if its carbon can also become graphite with no barrier, which may be too easy, the precursor alone first goes on depositing at 125 °C in rev-vdW-DF2. Only bare C atoms and chains become graphite, so any other fragments can jam the face, and delay that by over 100 K. Near or below the simulated amounts of O*, DFT's layers rebuild the face or react, so their saturation is unsure, and a real face may go on reacting.", "r²SCAN+rVV10": 748.0, "optB88-vdW": 698.0}, {"member": "Mo(CO)6", "note": "None up to 923 K in rev-vdW-DF2, r²SCAN+rVV10, optB88-vdW and RPBE. How much of it would form wasn't calculated. With O2 or O3 alone, all 12 checked published processes of Co, Cu, Ni and W gave oxides, which can't grow in these cycles, so the growth of metallic Mo is probably false. The precursor's carbon has no sink in the model's main runs, so any that stays shuts the face, and limits the growth by assumption. A lack of deposition by the precursor alone, or a window's upper end, is therefore no sign that it's stable. In the other limit, if its carbon can also become graphite with no barrier, which may be too easy, the precursor alone first goes on depositing at 125 °C in rev-vdW-DF2. Only bare C atoms and chains become graphite, so any other fragments can jam the face, and delay that by over 100 K. Near or below the simulated amounts of O*, DFT's layers rebuild the face or react, so their saturation is unsure, and a real face may go on reacting."}, {"member": "Mo(N(CH3)2)4", "note": "None up to 923 K in RPBE. With shared crowding, none. How much of it would form wasn't calculated. With O2 or O3 alone, all 12 checked published processes of Co, Cu, Ni and W gave oxides, which can't grow in these cycles, so the growth of metallic Mo is probably false. The precursor's carbon has no sink in the model's main runs, so any that stays shuts the face, and limits the growth by assumption. A lack of deposition by the precursor alone, or a window's upper end, is therefore no sign that it's stable. In the other limit, if its carbon can also become graphite with no barrier, which may be too easy, the precursor alone first goes on depositing at 525 °C in rev-vdW-DF2. Only bare C atoms and chains become graphite, so any other fragments can jam the face, and delay that by over 100 K. Near or below the simulated amounts of O*, DFT's layers rebuild the face or react, so their saturation is unsure, and a real face may go on reacting.", "r²SCAN+rVV10": 798.0, "optB88-vdW": 698.0}, {"member": "Mo(PF3)6", "note": "None up to 923 K in rev-vdW-DF2, r²SCAN+rVV10, optB88-vdW and RPBE. Near or below the simulated amounts of O*, DFT's layers rebuild the face or react, so their saturation is unsure, and a real face may go on reacting."}, {"member": "Mo(PhEt)2", "note": "None up to 923 K in RPBE. With shared crowding, none. How much of it would form wasn't calculated. At 400 °C rev-vdW-DF2 favours solid MoC after Mo(PhEt)2, by 0.37 eV an atom; and MoO2 after O3, by 1.65 eV an atom. The model keeps such atoms on top, for another dose to remove, so a real film may be less pure, or that solid. With O2 or O3 alone, all 12 checked published processes of Co, Cu, Ni and W gave oxides, which can't grow in these cycles, so the growth of metallic Mo is probably false. The precursor's carbon has no sink in the model's main runs, so any that stays shuts the face, and limits the growth by assumption. A lack of deposition by the precursor alone, or a window's upper end, is therefore no sign that it's stable. In the other limit, if its carbon can also become graphite with no barrier, which may be too easy, the precursor alone first goes on depositing at 200 °C in rev-vdW-DF2. Only bare C atoms and chains become graphite, so any other fragments can jam the face, and delay that by over 100 K. Near or below the simulated amounts of O*, DFT's layers rebuild the face or react, so their saturation is unsure, and a real face may go on reacting.", "r²SCAN+rVV10": 698.0, "optB88-vdW": 673.0}, {"member": "Mo(PhMe)2", "note": "None up to 923 K in RPBE. With shared crowding, none. How much of it would form wasn't calculated. At 400 °C rev-vdW-DF2 favours solid C after Mo(PhMe)2, by 0.43 eV an atom; and MoO2 after O3, by 1.65 eV an atom. The model keeps such atoms on top, for another dose to remove, so a real film may be less pure, or that solid. Its outcome depends on steps whose tops weren't found. With O2 or O3 alone, all 12 checked published processes of Co, Cu, Ni and W gave oxides, which can't grow in these cycles, so the growth of metallic Mo is probably false. The precursor's carbon has no sink in the model's main runs, so any that stays shuts the face, and limits the growth by assumption. A lack of deposition by the precursor alone, or a window's upper end, is therefore no sign that it's stable. In the other limit, if its carbon can also become graphite with no barrier, which may be too easy, the precursor alone first goes on depositing at 100 °C in rev-vdW-DF2. Only bare C atoms and chains become graphite, so any other fragments can jam the face, and delay that by over 100 K. Near or below the simulated amounts of O*, DFT's layers rebuild the face or react, so their saturation is unsure, and a real face may go on reacting.", "r²SCAN+rVV10": 698.0, "optB88-vdW": 648.0}, {"member": "Mo(acac)3", "note": "With shared crowding, none. How much of it would form wasn't calculated. With O2 or O3 alone, all 12 checked published processes of Co, Cu, Ni and W gave oxides, which can't grow in these cycles, so the growth of metallic Mo is probably false. As the precursor lands, a ligand already lets go of much of its hold on the metal, so its binding includes that, and its first barriers aren't those of the whole molecule. Whether a search finds such a form is partly chance, and can make similar precursors' binding differ by over 2 eV. The precursor's carbon has no sink in the model's main runs, so any that stays shuts the face, and limits the growth by assumption. A lack of deposition by the precursor alone, or a window's upper end, is therefore no sign that it's stable. In the other limit, if its carbon can also become graphite with no barrier, which may be too easy, the precursor alone first goes on depositing at 625 °C in rev-vdW-DF2. Only bare C atoms and chains become graphite, so any other fragments can jam the face, and delay that by over 100 K. Near or below the simulated amounts of O*, DFT's layers rebuild the face or react, so their saturation is unsure, and a real face may go on reacting.", "r²SCAN+rVV10": 748.0, "optB88-vdW": 723.0, "RPBE": 648.0}, {"member": "MoCp(CO)2(NO)", "note": "With shared crowding, none. How much of it would form wasn't calculated. With O2 or O3 alone, all 12 checked published processes of Co, Cu, Ni and W gave oxides, which can't grow in these cycles, so the growth of metallic Mo is probably false. The precursor's carbon has no sink in the model's main runs, so any that stays shuts the face, and limits the growth by assumption. A lack of deposition by the precursor alone, or a window's upper end, is therefore no sign that it's stable. In the other limit, if its carbon can also become graphite with no barrier, which may be too easy, the precursor alone first goes on depositing at 575 °C in rev-vdW-DF2. Only bare C atoms and chains become graphite, so any other fragments can jam the face, and delay that by over 100 K. At 275 and 450 °C in rev-vdW-DF2; 350 °C in r²SCAN+rVV10; 275 °C in optB88-vdW; 300 °C in RPBE the cycles don't settle, but swing, and their mean is given. Such swings need the model's uniform layer, and may not be real. Near or below the simulated amounts of O*, DFT's layers rebuild the face or react, so their saturation is unsure, and a real face may go on reacting.", "r²SCAN+rVV10": 798.0, "optB88-vdW": 723.0, "RPBE": 748.0}, {"member": "MoCp2Cl2", "note": "None up to 923 K in rev-vdW-DF2, r²SCAN+rVV10, optB88-vdW and RPBE. As the precursor lands, a ligand already lets go of much of its hold on the metal, so its binding includes that, and its first barriers aren't those of the whole molecule. Whether a search finds such a form is partly chance, and can make similar precursors' binding differ by over 2 eV. The precursor's carbon has no sink in the model's main runs, so any that stays shuts the face, and limits the growth by assumption. A lack of deposition by the precursor alone, or a window's upper end, is therefore no sign that it's stable. In the other limit, if its carbon can also become graphite with no barrier, which may be too easy, the precursor alone first goes on depositing at 400 °C in rev-vdW-DF2. Only bare C atoms and chains become graphite, so any other fragments can jam the face, and delay that by over 100 K. Near or below the simulated amounts of O*, DFT's layers rebuild the face or react, so their saturation is unsure, and a real face may go on reacting."}, {"member": "MoH2(EtCp)2", "note": "None up to 923 K in RPBE. With shared crowding, none. How much of it would form wasn't calculated. With O2 or O3 alone, all 12 checked published processes of Co, Cu, Ni and W gave oxides, which can't grow in these cycles, so the growth of metallic Mo is probably false. As the precursor lands, a ligand already lets go of much of its hold on the metal, so its binding includes that, and its first barriers aren't those of the whole molecule. Whether a search finds such a form is partly chance, and can make similar precursors' binding differ by over 2 eV. The precursor's carbon has no sink in the model's main runs, so any that stays shuts the face, and limits the growth by assumption. A lack of deposition by the precursor alone, or a window's upper end, is therefore no sign that it's stable. In the other limit, if its carbon can also become graphite with no barrier, which may be too easy, the precursor alone first goes on depositing at 200 °C in rev-vdW-DF2. Only bare C atoms and chains become graphite, so any other fragments can jam the face, and delay that by over 100 K. At 175 °C in rev-vdW-DF2 the cycles don't settle, but swing, and their mean is given. Such swings need the model's uniform layer, and may not be real. Near or below the simulated amounts of O*, DFT's layers rebuild the face or react, so their saturation is unsure, and a real face may go on reacting.", "r²SCAN+rVV10": 748.0, "optB88-vdW": 723.0}, {"member": "MoH2Cp2", "note": "With shared crowding, none. The cycles already deposit from 473 K in rev-vdW-DF2 (solid MoO2), 498 K in r²SCAN+rVV10 (solid MoO2), 473 K in optB88-vdW (solid MoO2) and 473 K in RPBE (solid Mo4O11), and only the favouring of that solid keeps this from counting. How much of it would form wasn't calculated. At 400 °C rev-vdW-DF2 favours solid C after MoH2Cp2, by 1.32 eV an atom; and MoO2 after O3, by 1.65 eV an atom. The model keeps such atoms on top, for another dose to remove, so a real film may be less pure, or that solid. With O2 or O3 alone, all 12 checked published processes of Co, Cu, Ni and W gave oxides, which can't grow in these cycles, so the growth of metallic Mo is probably false. As the precursor lands, a ligand already lets go of much of its hold on the metal, so its binding includes that, and its first barriers aren't those of the whole molecule. Whether a search finds such a form is partly chance, and can make similar precursors' binding differ by over 2 eV. The precursor's carbon has no sink in the model's main runs, so any that stays shuts the face, and limits the growth by assumption. A lack of deposition by the precursor alone, or a window's upper end, is therefore no sign that it's stable. In the other limit, if its carbon can also become graphite with no barrier, which may be too easy, the precursor alone first goes on depositing at 75 °C in rev-vdW-DF2. Only bare C atoms and chains become graphite, so any other fragments can jam the face, and delay that by over 100 K. Near or below the simulated amounts of O*, DFT's layers rebuild the face or react, so their saturation is unsure, and a real face may go on reacting.", "r²SCAN+rVV10": 698.0, "optB88-vdW": 673.0}, {"member": "MoHCp(CO)3", "note": "With shared crowding, none. The cycles already deposit from 498 K in rev-vdW-DF2 (solid MoO2), 523 K in r²SCAN+rVV10 (solid MoO2), 498 K in optB88-vdW (solid MoO2) and 473 K in RPBE (solid Mo4O11), and only the favouring of that solid keeps this from counting. How much of it would form wasn't calculated. At 400 °C rev-vdW-DF2 favours solid C after MoHCp(CO)3, by 1.32 eV an atom; and MoO2 after O3, by 1.65 eV an atom. The model keeps such atoms on top, for another dose to remove, so a real film may be less pure, or that solid. With O2 or O3 alone, all 12 checked published processes of Co, Cu, Ni and W gave oxides, which can't grow in these cycles, so the growth of metallic Mo is probably false. The precursor's carbon has no sink in the model's main runs, so any that stays shuts the face, and limits the growth by assumption. A lack of deposition by the precursor alone, or a window's upper end, is therefore no sign that it's stable. In the other limit, if its carbon can also become graphite with no barrier, which may be too easy, the precursor alone first goes on depositing at 250 °C in rev-vdW-DF2. Only bare C atoms and chains become graphite, so any other fragments can jam the face, and delay that by over 100 K. Growth counts as self-limited at 250 to 650 °C in RPBE, though it's unlimited at a lower temperature. Only thresholds tell the two apart, so it may still rise in step with the dose. Near or below the simulated amounts of O*, DFT's layers rebuild the face or react, so their saturation is unsure, and a real face may go on reacting.", "r²SCAN+rVV10": 698.0, "optB88-vdW": 673.0}, {"member": "MoO2(acac)2", "note": "None up to 923 K in rev-vdW-DF2, r²SCAN+rVV10, optB88-vdW and RPBE. The precursor's carbon has no sink in the model's main runs, so any that stays shuts the face, and limits the growth by assumption. A lack of deposition by the precursor alone, or a window's upper end, is therefore no sign that it's stable. In the other limit, if its carbon can also become graphite with no barrier, which may be too easy, the precursor alone first goes on depositing at 625 °C in rev-vdW-DF2. Only bare C atoms and chains become graphite, so any other fragments can jam the face, and delay that by over 100 K. Near or below the simulated amounts of O*, DFT's layers rebuild the face or react, so their saturation is unsure, and a real face may go on reacting."}]}, {"quantity": "the lowest temperature at which the precursor by itself goes on depositing its metal, or a carbide, nitride, oxide or phosphide of it, in K", "methods_and_checks": ["Our own mean-field simulations of thermal ALD on one face of the film, every 25 °C from 50 to 650 °C, with rate constants from plane-wave DFT: rev-vdW-DF2's structures and vibrations, and each functional's single points. Doses are 10 Pa of the precursor for 2 s and 100 Pa of each co-reactant for 10 s. optB88-vdW is close kin to rev-vdW-DF2, and RPBE has no dispersion, which can give a molecule a false barrier to landing. The model has only the film's own surface and buries free carbon only where a quantity says so, so it can miss the decomposition that ends a real window. It assumes that by-products never return, so that an uphill cycle can run, that a dose of Si or B limits itself, and that just one layer of a compound film can react in a cycle, and mixes freely. It also assumes that H and a co-reactant's own species don't crowd the precursor's, though in DFT's layers they do. Many windows rest on that, so a note gives rev-vdW-DF2's value with shared crowding where it differs. Each cycle has its own list of steps, whose choice can change a carbon-bearing precursor's growth hundreds of times, and decide whether there is any. A full layer can jam, since a step's products need their whole size in it, which can give a false lack of growth. Growth can be very sensitive to those sizes: making one residue 7% smaller cut one cycle's a hundredfold, and giving fragments that differ only in H their own sizes, in place of one, moved some onsets by over 200 K, in several functionals alike. Growth counts as the film's where it's near its composition, the precursor doesn't go on depositing with its residues, and no one foreign solid stays favoured, with over one atom a nm² of its foreign elements on the face, through all the doses (in unlimited growth, the precursor's) of the last cycle, or of most of the last ones where they swing. One usually is after some dose, so a real film may be impure. Growth doesn't count as self-limited where a longer dose of the precursor, or of a co-reactant with Al or Zn, was found to raise the deposit steeply, to several layers. All four functionals put every checked deposition from a halide, a carbonyl or RuO4 too far uphill, by about half of its enthalpy's mean size, so a lack of growth, or etching, may be false even where they agree. This model missed our pass mark against published processes (70% of each outcome right, and temperatures within 50 K, better than guessing their median and 75% in order). So did an earlier version, whose cases guided its changes. It ran at its own doses, on flat faces, and is fitted to no case, but wasn't built blind to any. Growth counted, self-limited or not, at any temperature that the paper tried, unless one foreign solid stayed favoured. The figures are rev-vdW-DF2's. Its new cases are too few for a pass. Of 6 processes that grew the metal, it grew it in 3, but all of those are just old cases with one more dose. In 6 that grew an oxide or a nitride, it grew no metal, but nothing else either. For 7 precursors, its temperatures of decomposition were a mean 219 K from the published ones (42% of the absolute temperature; +162 K with its sign), or 120 K (23%; +40 K) if their carbon can become graphite, against 85 K for guessing their median. Many of the published ones are only upper bounds, and one is disputed. On the old cases, which are no test of the changes, it grew the metal in 19 of the 24 that did (RPBE in 4, and rev-vdW-DF2 in 2 if every adsorbate crowds every other), and wrongly in 3 of the 11 that didn't. It was off by 78 K (16%; +58 K) in 18 lowest reported temperatures of growth, against 47 K for guessing, and by 267 K (50%; +255 K) in 8 of decomposition, or 126 K (24%; +37 K) with graphite, against 86 K. Temperatures outside 50 to 650 °C count as those ends, and without graphite 9 of the 15 precursors didn't decompose below 650 °C. Most of the processes that grew the metal burn the ligands of Ru, Rh or Ir, and none confirms the model's growth from a chloride, or of a silicide or an aluminide. The model also missed our pass mark on published processes for Co, Cu, Ni, Pt, W and four nitrides, with no silicide or aluminide among them. They were listed beforehand, but the model was then changed after runs on closely related cycles, and a few weren't calculated. In rev-vdW-DF2 it grew the metal in 13 of 15 that did (7 if every adsorbate crowds every other, and 4 in RPBE), though two of those were only a Cu precursor's own decomposition. The count stayed at 13 until more of nitrogen's steps were added, which made it 14, but that came after these results had been seen, so the gain is no test. It grew the metal in just 2 of 12 more that had been set aside as poorer tests. It grew a conducting nitride in 2 of 10 that did, and only from 450 °C. Of 28 that gave an oxide, another nitride or nothing, it wrongly grew the conductor in 11 (4 with that crowding), and nothing in 14. With O₂ or O₃ as the only co-reactant, all 12 processes of Co, Cu, Ni and W really gave oxides, but it gave the metal in 7. It was off by a mean 122 K (23% of the absolute temperature; +89 K with its sign) in 11 lowest reported temperatures of growth, most of all on the nitrides, against 79 K for guessing their median. In 11 temperatures of decomposition, many only bounds and none on Cu or Ni, it was off by 264 K (51%; +264 K), or 135 K (26%; +84 K) with graphite, against 66 K. Those figures count as 650 °C the 2 that didn't grow below that, and the 7 that didn't decompose (1 with graphite)."], "members": [{"member": "Mo((CH3)3CN)2(N(CH3)2)2", "note": "No temperature can be given in rev-vdW-DF2, r²SCAN+rVV10, optB88-vdW and RPBE. The precursor's carbon has no sink in the model's main runs, so any that stays shuts the face, and limits the growth by assumption. A lack of deposition by the precursor alone, or a window's upper end, is therefore no sign that it's stable. In the other limit, if its carbon can also become graphite with no barrier, which may be too easy, the precursor alone first goes on depositing at 550 °C in rev-vdW-DF2. Only bare C atoms and chains become graphite, so any other fragments can jam the face, and delay that by over 100 K."}, {"member": "Mo((CH3)3CN)2Cl2", "note": "No temperature can be given in rev-vdW-DF2, r²SCAN+rVV10, optB88-vdW and RPBE. The precursor's carbon has no sink in the model's main runs, so any that stays shuts the face, and limits the growth by assumption. A lack of deposition by the precursor alone, or a window's upper end, is therefore no sign that it's stable. In the other limit, if its carbon can also become graphite with no barrier, which may be too easy, the precursor alone first goes on depositing at 625 °C in rev-vdW-DF2. Only bare C atoms and chains become graphite, so any other fragments can jam the face, and delay that by over 100 K."}, {"member": "Mo(C6H6)(CO)3", "note": "At 350 °C in rev-vdW-DF2 the deposit rises in step with the precursor's dose, though the precursor alone deposits almost nothing. That run has only the shared steps, and may crowd the precursor's own O, N or Si differently, so either result may be false. The precursor's carbon has no sink in the model's main runs, so any that stays shuts the face, and limits the growth by assumption. A lack of deposition by the precursor alone, or a window's upper end, is therefore no sign that it's stable. In the other limit, if its carbon can also become graphite with no barrier, which may be too easy, the precursor alone first goes on depositing at 225 °C in rev-vdW-DF2. Only bare C atoms and chains become graphite, so any other fragments can jam the face, and delay that by over 100 K. Near or below the simulated amounts of O*, DFT's layers rebuild the face or react, so their saturation is unsure, and a real face may go on reacting.", "rev-vdW-DF2": 648.0, "optB88-vdW": 523.0, "RPBE": 398.0}, {"member": "Mo(C6H6)2", "note": "Perhaps lower in RPBE. The precursor's carbon has no sink in the model's main runs, so any that stays shuts the face, and limits the growth by assumption. A lack of deposition by the precursor alone, or a window's upper end, is therefore no sign that it's stable. In the other limit, if its carbon can also become graphite with no barrier, which may be too easy, the precursor alone first goes on depositing at 150 °C in rev-vdW-DF2. Only bare C atoms and chains become graphite, so any other fragments can jam the face, and delay that by over 100 K."}, {"member": "Mo(CH2CHCH2)4", "note": "No temperature can be given in rev-vdW-DF2, r²SCAN+rVV10, optB88-vdW and RPBE. As the precursor lands, a ligand already lets go of much of its hold on the metal, so its binding includes that, and its first barriers aren't those of the whole molecule. Whether a search finds such a form is partly chance, and can make similar precursors' binding differ by over 2 eV. The precursor's carbon has no sink in the model's main runs, so any that stays shuts the face, and limits the growth by assumption. A lack of deposition by the precursor alone, or a window's upper end, is therefore no sign that it's stable. In the other limit, if its carbon can also become graphite with no barrier, which may be too easy, the precursor alone first goes on depositing at 225 °C in rev-vdW-DF2. Only bare C atoms and chains become graphite, so any other fragments can jam the face, and delay that by over 100 K."}, {"member": "Mo(CH2CHCH2)Cp(CO)2", "note": "No temperature can be given in rev-vdW-DF2, r²SCAN+rVV10, optB88-vdW and RPBE. As the precursor lands, a ligand already lets go of much of its hold on the metal, so its binding includes that, and its first barriers aren't those of the whole molecule. Whether a search finds such a form is partly chance, and can make similar precursors' binding differ by over 2 eV. The precursor's carbon has no sink in the model's main runs, so any that stays shuts the face, and limits the growth by assumption. A lack of deposition by the precursor alone, or a window's upper end, is therefore no sign that it's stable. In the other limit, if its carbon can also become graphite with no barrier, which may be too easy, the precursor alone first goes on depositing at 525 °C in rev-vdW-DF2. Only bare C atoms and chains become graphite, so any other fragments can jam the face, and delay that by over 100 K. Near or below the simulated amounts of O*, DFT's layers rebuild the face or react, so their saturation is unsure, and a real face may go on reacting."}, {"member": "Mo(CH2CHCHCH2)3", "note": "No temperature can be given in rev-vdW-DF2, r²SCAN+rVV10, optB88-vdW and RPBE. As the precursor lands, a ligand already lets go of much of its hold on the metal, so its binding includes that, and its first barriers aren't those of the whole molecule. Whether a search finds such a form is partly chance, and can make similar precursors' binding differ by over 2 eV. The precursor's carbon has no sink in the model's main runs, so any that stays shuts the face, and limits the growth by assumption. A lack of deposition by the precursor alone, or a window's upper end, is therefore no sign that it's stable. In the other limit, if its carbon can also become graphite with no barrier, which may be too easy, the precursor alone first goes on depositing at 125 °C in rev-vdW-DF2. Only bare C atoms and chains become graphite, so any other fragments can jam the face, and delay that by over 100 K."}, {"member": "Mo(CO)6", "note": "Perhaps lower in RPBE. The precursor's carbon has no sink in the model's main runs, so any that stays shuts the face, and limits the growth by assumption. A lack of deposition by the precursor alone, or a window's upper end, is therefore no sign that it's stable. In the other limit, if its carbon can also become graphite with no barrier, which may be too easy, the precursor alone first goes on depositing at 125 °C in rev-vdW-DF2. Only bare C atoms and chains become graphite, so any other fragments can jam the face, and delay that by over 100 K. Near or below the simulated amounts of O*, DFT's layers rebuild the face or react, so their saturation is unsure, and a real face may go on reacting.", "rev-vdW-DF2": 398.0, "r²SCAN+rVV10": 423.0, "optB88-vdW": 398.0}, {"member": "Mo(N(CH3)2)4", "note": "No temperature can be given in rev-vdW-DF2, r²SCAN+rVV10, optB88-vdW and RPBE. The precursor's carbon has no sink in the model's main runs, so any that stays shuts the face, and limits the growth by assumption. A lack of deposition by the precursor alone, or a window's upper end, is therefore no sign that it's stable. In the other limit, if its carbon can also become graphite with no barrier, which may be too easy, the precursor alone first goes on depositing at 525 °C in rev-vdW-DF2. Only bare C atoms and chains become graphite, so any other fragments can jam the face, and delay that by over 100 K."}, {"member": "Mo(PF3)6", "note": "None up to 923 K in rev-vdW-DF2, r²SCAN+rVV10, optB88-vdW and RPBE."}, {"member": "Mo(PhEt)2", "note": "No temperature can be given in r²SCAN+rVV10 and RPBE. With shared crowding, 873 K. The precursor's carbon has no sink in the model's main runs, so any that stays shuts the face, and limits the growth by assumption. A lack of deposition by the precursor alone, or a window's upper end, is therefore no sign that it's stable. In the other limit, if its carbon can also become graphite with no barrier, which may be too easy, the precursor alone first goes on depositing at 200 °C in rev-vdW-DF2. Only bare C atoms and chains become graphite, so any other fragments can jam the face, and delay that by over 100 K.", "rev-vdW-DF2": 923.0, "optB88-vdW": 898.0}, {"member": "Mo(PhMe)2", "note": "No temperature can be given in rev-vdW-DF2, r²SCAN+rVV10, optB88-vdW and RPBE. Its outcome depends on steps whose tops weren't found. The precursor's carbon has no sink in the model's main runs, so any that stays shuts the face, and limits the growth by assumption. A lack of deposition by the precursor alone, or a window's upper end, is therefore no sign that it's stable. In the other limit, if its carbon can also become graphite with no barrier, which may be too easy, the precursor alone first goes on depositing at 100 °C in rev-vdW-DF2. Only bare C atoms and chains become graphite, so any other fragments can jam the face, and delay that by over 100 K."}, {"member": "Mo(acac)3", "note": "No temperature can be given in rev-vdW-DF2, r²SCAN+rVV10, optB88-vdW and RPBE. As the precursor lands, a ligand already lets go of much of its hold on the metal, so its binding includes that, and its first barriers aren't those of the whole molecule. Whether a search finds such a form is partly chance, and can make similar precursors' binding differ by over 2 eV. The precursor's carbon has no sink in the model's main runs, so any that stays shuts the face, and limits the growth by assumption. A lack of deposition by the precursor alone, or a window's upper end, is therefore no sign that it's stable. In the other limit, if its carbon can also become graphite with no barrier, which may be too easy, the precursor alone first goes on depositing at 625 °C in rev-vdW-DF2. Only bare C atoms and chains become graphite, so any other fragments can jam the face, and delay that by over 100 K. Near or below the simulated amounts of O*, DFT's layers rebuild the face or react, so their saturation is unsure, and a real face may go on reacting."}, {"member": "MoCp(CO)2(NO)", "note": "No temperature can be given in rev-vdW-DF2, r²SCAN+rVV10, optB88-vdW and RPBE. The precursor's carbon has no sink in the model's main runs, so any that stays shuts the face, and limits the growth by assumption. A lack of deposition by the precursor alone, or a window's upper end, is therefore no sign that it's stable. In the other limit, if its carbon can also become graphite with no barrier, which may be too easy, the precursor alone first goes on depositing at 575 °C in rev-vdW-DF2. Only bare C atoms and chains become graphite, so any other fragments can jam the face, and delay that by over 100 K. Near or below the simulated amounts of O*, DFT's layers rebuild the face or react, so their saturation is unsure, and a real face may go on reacting."}, {"member": "MoCp2Cl2", "note": "No temperature can be given in rev-vdW-DF2, r²SCAN+rVV10, optB88-vdW and RPBE. As the precursor lands, a ligand already lets go of much of its hold on the metal, so its binding includes that, and its first barriers aren't those of the whole molecule. Whether a search finds such a form is partly chance, and can make similar precursors' binding differ by over 2 eV. The precursor's carbon has no sink in the model's main runs, so any that stays shuts the face, and limits the growth by assumption. A lack of deposition by the precursor alone, or a window's upper end, is therefore no sign that it's stable. In the other limit, if its carbon can also become graphite with no barrier, which may be too easy, the precursor alone first goes on depositing at 400 °C in rev-vdW-DF2. Only bare C atoms and chains become graphite, so any other fragments can jam the face, and delay that by over 100 K."}, {"member": "MoH2(EtCp)2", "note": "No temperature can be given in rev-vdW-DF2, r²SCAN+rVV10 and optB88-vdW. As the precursor lands, a ligand already lets go of much of its hold on the metal, so its binding includes that, and its first barriers aren't those of the whole molecule. Whether a search finds such a form is partly chance, and can make similar precursors' binding differ by over 2 eV. The precursor's carbon has no sink in the model's main runs, so any that stays shuts the face, and limits the growth by assumption. A lack of deposition by the precursor alone, or a window's upper end, is therefore no sign that it's stable. In the other limit, if its carbon can also become graphite with no barrier, which may be too easy, the precursor alone first goes on depositing at 200 °C in rev-vdW-DF2. Only bare C atoms and chains become graphite, so any other fragments can jam the face, and delay that by over 100 K.", "RPBE": 398.0}, {"member": "MoH2Cp2", "note": "No temperature can be given in rev-vdW-DF2, r²SCAN+rVV10, optB88-vdW and RPBE. As the precursor lands, a ligand already lets go of much of its hold on the metal, so its binding includes that, and its first barriers aren't those of the whole molecule. Whether a search finds such a form is partly chance, and can make similar precursors' binding differ by over 2 eV. The precursor's carbon has no sink in the model's main runs, so any that stays shuts the face, and limits the growth by assumption. A lack of deposition by the precursor alone, or a window's upper end, is therefore no sign that it's stable. In the other limit, if its carbon can also become graphite with no barrier, which may be too easy, the precursor alone first goes on depositing at 75 °C in rev-vdW-DF2. Only bare C atoms and chains become graphite, so any other fragments can jam the face, and delay that by over 100 K."}, {"member": "MoHCp(CO)3", "note": "No temperature can be given in rev-vdW-DF2, r²SCAN+rVV10 and optB88-vdW. The precursor's carbon has no sink in the model's main runs, so any that stays shuts the face, and limits the growth by assumption. A lack of deposition by the precursor alone, or a window's upper end, is therefore no sign that it's stable. In the other limit, if its carbon can also become graphite with no barrier, which may be too easy, the precursor alone first goes on depositing at 250 °C in rev-vdW-DF2. Only bare C atoms and chains become graphite, so any other fragments can jam the face, and delay that by over 100 K. Near or below the simulated amounts of O*, DFT's layers rebuild the face or react, so their saturation is unsure, and a real face may go on reacting.", "RPBE": 523.0}, {"member": "MoO2(acac)2", "note": "No temperature can be given in rev-vdW-DF2, r²SCAN+rVV10, optB88-vdW and RPBE. The precursor's carbon has no sink in the model's main runs, so any that stays shuts the face, and limits the growth by assumption. A lack of deposition by the precursor alone, or a window's upper end, is therefore no sign that it's stable. In the other limit, if its carbon can also become graphite with no barrier, which may be too easy, the precursor alone first goes on depositing at 625 °C in rev-vdW-DF2. Only bare C atoms and chains become graphite, so any other fragments can jam the face, and delay that by over 100 K. Near or below the simulated amounts of O*, DFT's layers rebuild the face or react, so their saturation is unsure, and a real face may go on reacting."}]}, {"quantity": "the lowest temperature at which one dose of the precursor by itself leaves a C atom a nm² in broken ligands, in K", "methods_and_checks": ["Our own mean-field simulations of thermal ALD on one face of the film, every 25 °C from 50 to 650 °C, with rate constants from plane-wave DFT: rev-vdW-DF2's structures and vibrations, and each functional's single points. Doses are 10 Pa of the precursor for 2 s and 100 Pa of each co-reactant for 10 s. optB88-vdW is close kin to rev-vdW-DF2, and RPBE has no dispersion, which can give a molecule a false barrier to landing. The model has only the film's own surface and buries free carbon only where a quantity says so, so it can miss the decomposition that ends a real window. It assumes that by-products never return, so that an uphill cycle can run, that a dose of Si or B limits itself, and that just one layer of a compound film can react in a cycle, and mixes freely. It also assumes that H and a co-reactant's own species don't crowd the precursor's, though in DFT's layers they do. Many windows rest on that, so a note gives rev-vdW-DF2's value with shared crowding where it differs. Each cycle has its own list of steps, whose choice can change a carbon-bearing precursor's growth hundreds of times, and decide whether there is any. A full layer can jam, since a step's products need their whole size in it, which can give a false lack of growth. Growth can be very sensitive to those sizes: making one residue 7% smaller cut one cycle's a hundredfold, and giving fragments that differ only in H their own sizes, in place of one, moved some onsets by over 200 K, in several functionals alike. Growth counts as the film's where it's near its composition, the precursor doesn't go on depositing with its residues, and no one foreign solid stays favoured, with over one atom a nm² of its foreign elements on the face, through all the doses (in unlimited growth, the precursor's) of the last cycle, or of most of the last ones where they swing. One usually is after some dose, so a real film may be impure. Growth doesn't count as self-limited where a longer dose of the precursor, or of a co-reactant with Al or Zn, was found to raise the deposit steeply, to several layers. All four functionals put every checked deposition from a halide, a carbonyl or RuO4 too far uphill, by about half of its enthalpy's mean size, so a lack of growth, or etching, may be false even where they agree. This model missed our pass mark against published processes (70% of each outcome right, and temperatures within 50 K, better than guessing their median and 75% in order). So did an earlier version, whose cases guided its changes. It ran at its own doses, on flat faces, and is fitted to no case, but wasn't built blind to any. Growth counted, self-limited or not, at any temperature that the paper tried, unless one foreign solid stayed favoured. The figures are rev-vdW-DF2's. Its new cases are too few for a pass. Of 6 processes that grew the metal, it grew it in 3, but all of those are just old cases with one more dose. In 6 that grew an oxide or a nitride, it grew no metal, but nothing else either. For 7 precursors, its temperatures of decomposition were a mean 219 K from the published ones (42% of the absolute temperature; +162 K with its sign), or 120 K (23%; +40 K) if their carbon can become graphite, against 85 K for guessing their median. Many of the published ones are only upper bounds, and one is disputed. On the old cases, which are no test of the changes, it grew the metal in 19 of the 24 that did (RPBE in 4, and rev-vdW-DF2 in 2 if every adsorbate crowds every other), and wrongly in 3 of the 11 that didn't. It was off by 78 K (16%; +58 K) in 18 lowest reported temperatures of growth, against 47 K for guessing, and by 267 K (50%; +255 K) in 8 of decomposition, or 126 K (24%; +37 K) with graphite, against 86 K. Temperatures outside 50 to 650 °C count as those ends, and without graphite 9 of the 15 precursors didn't decompose below 650 °C. Most of the processes that grew the metal burn the ligands of Ru, Rh or Ir, and none confirms the model's growth from a chloride, or of a silicide or an aluminide. The model also missed our pass mark on published processes for Co, Cu, Ni, Pt, W and four nitrides, with no silicide or aluminide among them. They were listed beforehand, but the model was then changed after runs on closely related cycles, and a few weren't calculated. In rev-vdW-DF2 it grew the metal in 13 of 15 that did (7 if every adsorbate crowds every other, and 4 in RPBE), though two of those were only a Cu precursor's own decomposition. The count stayed at 13 until more of nitrogen's steps were added, which made it 14, but that came after these results had been seen, so the gain is no test. It grew the metal in just 2 of 12 more that had been set aside as poorer tests. It grew a conducting nitride in 2 of 10 that did, and only from 450 °C. Of 28 that gave an oxide, another nitride or nothing, it wrongly grew the conductor in 11 (4 with that crowding), and nothing in 14. With O₂ or O₃ as the only co-reactant, all 12 processes of Co, Cu, Ni and W really gave oxides, but it gave the metal in 7. It was off by a mean 122 K (23% of the absolute temperature; +89 K with its sign) in 11 lowest reported temperatures of growth, most of all on the nitrides, against 79 K for guessing their median. In 11 temperatures of decomposition, many only bounds and none on Cu or Ni, it was off by 264 K (51%; +264 K), or 135 K (26%; +84 K) with graphite, against 66 K. Those figures count as 650 °C the 2 that didn't grow below that, and the 7 that didn't decompose (1 with graphite)."], "members": [{"member": "Mo((CH3)3CN)2(N(CH3)2)2", "note": "None up to 923 K in RPBE. Perhaps lower in rev-vdW-DF2, r²SCAN+rVV10 and optB88-vdW. The precursor's carbon has no sink in the model's main runs, so any that stays shuts the face, and limits the growth by assumption. A lack of deposition by the precursor alone, or a window's upper end, is therefore no sign that it's stable. In the other limit, if its carbon can also become graphite with no barrier, which may be too easy, the precursor alone first goes on depositing at 550 °C in rev-vdW-DF2. Only bare C atoms and chains become graphite, so any other fragments can jam the face, and delay that by over 100 K."}, {"member": "Mo((CH3)3CN)2Cl2", "note": "Perhaps lower in rev-vdW-DF2, r²SCAN+rVV10, optB88-vdW and RPBE. The precursor's carbon has no sink in the model's main runs, so any that stays shuts the face, and limits the growth by assumption. A lack of deposition by the precursor alone, or a window's upper end, is therefore no sign that it's stable. In the other limit, if its carbon can also become graphite with no barrier, which may be too easy, the precursor alone first goes on depositing at 625 °C in rev-vdW-DF2. Only bare C atoms and chains become graphite, so any other fragments can jam the face, and delay that by over 100 K."}, {"member": "Mo(C6H6)(CO)3", "note": "At 350 °C in rev-vdW-DF2 the deposit rises in step with the precursor's dose, though the precursor alone deposits almost nothing. That run has only the shared steps, and may crowd the precursor's own O, N or Si differently, so either result may be false. The precursor's carbon has no sink in the model's main runs, so any that stays shuts the face, and limits the growth by assumption. A lack of deposition by the precursor alone, or a window's upper end, is therefore no sign that it's stable. In the other limit, if its carbon can also become graphite with no barrier, which may be too easy, the precursor alone first goes on depositing at 225 °C in rev-vdW-DF2. Only bare C atoms and chains become graphite, so any other fragments can jam the face, and delay that by over 100 K. Near or below the simulated amounts of O*, DFT's layers rebuild the face or react, so their saturation is unsure, and a real face may go on reacting.", "rev-vdW-DF2": 473.0, "r²SCAN+rVV10": 498.0, "optB88-vdW": 473.0, "RPBE": 373.0}, {"member": "Mo(C6H6)2", "note": "Perhaps lower in rev-vdW-DF2, r²SCAN+rVV10, optB88-vdW and RPBE. The precursor's carbon has no sink in the model's main runs, so any that stays shuts the face, and limits the growth by assumption. A lack of deposition by the precursor alone, or a window's upper end, is therefore no sign that it's stable. In the other limit, if its carbon can also become graphite with no barrier, which may be too easy, the precursor alone first goes on depositing at 150 °C in rev-vdW-DF2. Only bare C atoms and chains become graphite, so any other fragments can jam the face, and delay that by over 100 K."}, {"member": "Mo(CH2CHCH2)4", "note": "Perhaps lower in rev-vdW-DF2, r²SCAN+rVV10, optB88-vdW and RPBE. As the precursor lands, a ligand already lets go of much of its hold on the metal, so its binding includes that, and its first barriers aren't those of the whole molecule. Whether a search finds such a form is partly chance, and can make similar precursors' binding differ by over 2 eV. The precursor's carbon has no sink in the model's main runs, so any that stays shuts the face, and limits the growth by assumption. A lack of deposition by the precursor alone, or a window's upper end, is therefore no sign that it's stable. In the other limit, if its carbon can also become graphite with no barrier, which may be too easy, the precursor alone first goes on depositing at 225 °C in rev-vdW-DF2. Only bare C atoms and chains become graphite, so any other fragments can jam the face, and delay that by over 100 K."}, {"member": "Mo(CH2CHCH2)Cp(CO)2", "note": "Perhaps lower in rev-vdW-DF2, r²SCAN+rVV10, optB88-vdW and RPBE. As the precursor lands, a ligand already lets go of much of its hold on the metal, so its binding includes that, and its first barriers aren't those of the whole molecule. Whether a search finds such a form is partly chance, and can make similar precursors' binding differ by over 2 eV. The precursor's carbon has no sink in the model's main runs, so any that stays shuts the face, and limits the growth by assumption. A lack of deposition by the precursor alone, or a window's upper end, is therefore no sign that it's stable. In the other limit, if its carbon can also become graphite with no barrier, which may be too easy, the precursor alone first goes on depositing at 525 °C in rev-vdW-DF2. Only bare C atoms and chains become graphite, so any other fragments can jam the face, and delay that by over 100 K. Near or below the simulated amounts of O*, DFT's layers rebuild the face or react, so their saturation is unsure, and a real face may go on reacting."}, {"member": "Mo(CH2CHCHCH2)3", "note": "Perhaps lower in rev-vdW-DF2, r²SCAN+rVV10, optB88-vdW and RPBE. As the precursor lands, a ligand already lets go of much of its hold on the metal, so its binding includes that, and its first barriers aren't those of the whole molecule. Whether a search finds such a form is partly chance, and can make similar precursors' binding differ by over 2 eV. The precursor's carbon has no sink in the model's main runs, so any that stays shuts the face, and limits the growth by assumption. A lack of deposition by the precursor alone, or a window's upper end, is therefore no sign that it's stable. In the other limit, if its carbon can also become graphite with no barrier, which may be too easy, the precursor alone first goes on depositing at 125 °C in rev-vdW-DF2. Only bare C atoms and chains become graphite, so any other fragments can jam the face, and delay that by over 100 K."}, {"member": "Mo(CO)6", "note": "The precursor's carbon has no sink in the model's main runs, so any that stays shuts the face, and limits the growth by assumption. A lack of deposition by the precursor alone, or a window's upper end, is therefore no sign that it's stable. In the other limit, if its carbon can also become graphite with no barrier, which may be too easy, the precursor alone first goes on depositing at 125 °C in rev-vdW-DF2. Only bare C atoms and chains become graphite, so any other fragments can jam the face, and delay that by over 100 K. Near or below the simulated amounts of O*, DFT's layers rebuild the face or react, so their saturation is unsure, and a real face may go on reacting.", "rev-vdW-DF2": 473.0, "r²SCAN+rVV10": 523.0, "optB88-vdW": 448.0, "RPBE": 398.0}, {"member": "Mo(N(CH3)2)4", "note": "Perhaps lower in rev-vdW-DF2, r²SCAN+rVV10, optB88-vdW and RPBE. The precursor's carbon has no sink in the model's main runs, so any that stays shuts the face, and limits the growth by assumption. A lack of deposition by the precursor alone, or a window's upper end, is therefore no sign that it's stable. In the other limit, if its carbon can also become graphite with no barrier, which may be too easy, the precursor alone first goes on depositing at 525 °C in rev-vdW-DF2. Only bare C atoms and chains become graphite, so any other fragments can jam the face, and delay that by over 100 K."}, {"member": "Mo(PhEt)2", "note": "None up to 923 K in RPBE. Perhaps lower in rev-vdW-DF2, r²SCAN+rVV10 and optB88-vdW. The precursor's carbon has no sink in the model's main runs, so any that stays shuts the face, and limits the growth by assumption. A lack of deposition by the precursor alone, or a window's upper end, is therefore no sign that it's stable. In the other limit, if its carbon can also become graphite with no barrier, which may be too easy, the precursor alone first goes on depositing at 200 °C in rev-vdW-DF2. Only bare C atoms and chains become graphite, so any other fragments can jam the face, and delay that by over 100 K."}, {"member": "Mo(PhMe)2", "note": "None up to 923 K in RPBE. Perhaps lower in rev-vdW-DF2, r²SCAN+rVV10 and optB88-vdW. Its outcome depends on steps whose tops weren't found. The precursor's carbon has no sink in the model's main runs, so any that stays shuts the face, and limits the growth by assumption. A lack of deposition by the precursor alone, or a window's upper end, is therefore no sign that it's stable. In the other limit, if its carbon can also become graphite with no barrier, which may be too easy, the precursor alone first goes on depositing at 100 °C in rev-vdW-DF2. Only bare C atoms and chains become graphite, so any other fragments can jam the face, and delay that by over 100 K."}, {"member": "Mo(acac)3", "note": "Perhaps lower in RPBE. With shared crowding, 373 K. As the precursor lands, a ligand already lets go of much of its hold on the metal, so its binding includes that, and its first barriers aren't those of the whole molecule. Whether a search finds such a form is partly chance, and can make similar precursors' binding differ by over 2 eV. The precursor's carbon has no sink in the model's main runs, so any that stays shuts the face, and limits the growth by assumption. A lack of deposition by the precursor alone, or a window's upper end, is therefore no sign that it's stable. In the other limit, if its carbon can also become graphite with no barrier, which may be too easy, the precursor alone first goes on depositing at 625 °C in rev-vdW-DF2. Only bare C atoms and chains become graphite, so any other fragments can jam the face, and delay that by over 100 K. Near or below the simulated amounts of O*, DFT's layers rebuild the face or react, so their saturation is unsure, and a real face may go on reacting.", "rev-vdW-DF2": 348.0, "r²SCAN+rVV10": 423.0, "optB88-vdW": 348.0}, {"member": "MoCp(CO)2(NO)", "note": "The precursor's carbon has no sink in the model's main runs, so any that stays shuts the face, and limits the growth by assumption. A lack of deposition by the precursor alone, or a window's upper end, is therefore no sign that it's stable. In the other limit, if its carbon can also become graphite with no barrier, which may be too easy, the precursor alone first goes on depositing at 575 °C in rev-vdW-DF2. Only bare C atoms and chains become graphite, so any other fragments can jam the face, and delay that by over 100 K. Near or below the simulated amounts of O*, DFT's layers rebuild the face or react, so their saturation is unsure, and a real face may go on reacting.", "rev-vdW-DF2": 673.0, "r²SCAN+rVV10": 723.0, "optB88-vdW": 698.0, "RPBE": 648.0}, {"member": "MoCp2Cl2", "note": "Perhaps lower in rev-vdW-DF2, r²SCAN+rVV10, optB88-vdW and RPBE. As the precursor lands, a ligand already lets go of much of its hold on the metal, so its binding includes that, and its first barriers aren't those of the whole molecule. Whether a search finds such a form is partly chance, and can make similar precursors' binding differ by over 2 eV. The precursor's carbon has no sink in the model's main runs, so any that stays shuts the face, and limits the growth by assumption. A lack of deposition by the precursor alone, or a window's upper end, is therefore no sign that it's stable. In the other limit, if its carbon can also become graphite with no barrier, which may be too easy, the precursor alone first goes on depositing at 400 °C in rev-vdW-DF2. Only bare C atoms and chains become graphite, so any other fragments can jam the face, and delay that by over 100 K."}, {"member": "MoH2(EtCp)2", "note": "Perhaps lower in rev-vdW-DF2, r²SCAN+rVV10, optB88-vdW and RPBE. As the precursor lands, a ligand already lets go of much of its hold on the metal, so its binding includes that, and its first barriers aren't those of the whole molecule. Whether a search finds such a form is partly chance, and can make similar precursors' binding differ by over 2 eV. The precursor's carbon has no sink in the model's main runs, so any that stays shuts the face, and limits the growth by assumption. A lack of deposition by the precursor alone, or a window's upper end, is therefore no sign that it's stable. In the other limit, if its carbon can also become graphite with no barrier, which may be too easy, the precursor alone first goes on depositing at 200 °C in rev-vdW-DF2. Only bare C atoms and chains become graphite, so any other fragments can jam the face, and delay that by over 100 K."}, {"member": "MoH2Cp2", "note": "Perhaps lower in rev-vdW-DF2, r²SCAN+rVV10, optB88-vdW and RPBE. As the precursor lands, a ligand already lets go of much of its hold on the metal, so its binding includes that, and its first barriers aren't those of the whole molecule. Whether a search finds such a form is partly chance, and can make similar precursors' binding differ by over 2 eV. The precursor's carbon has no sink in the model's main runs, so any that stays shuts the face, and limits the growth by assumption. A lack of deposition by the precursor alone, or a window's upper end, is therefore no sign that it's stable. In the other limit, if its carbon can also become graphite with no barrier, which may be too easy, the precursor alone first goes on depositing at 75 °C in rev-vdW-DF2. Only bare C atoms and chains become graphite, so any other fragments can jam the face, and delay that by over 100 K."}, {"member": "MoHCp(CO)3", "note": "With shared crowding, 473 K. The precursor's carbon has no sink in the model's main runs, so any that stays shuts the face, and limits the growth by assumption. A lack of deposition by the precursor alone, or a window's upper end, is therefore no sign that it's stable. In the other limit, if its carbon can also become graphite with no barrier, which may be too easy, the precursor alone first goes on depositing at 250 °C in rev-vdW-DF2. Only bare C atoms and chains become graphite, so any other fragments can jam the face, and delay that by over 100 K. Near or below the simulated amounts of O*, DFT's layers rebuild the face or react, so their saturation is unsure, and a real face may go on reacting.", "rev-vdW-DF2": 523.0, "r²SCAN+rVV10": 548.0, "optB88-vdW": 498.0, "RPBE": 448.0}, {"member": "MoO2(acac)2", "note": "Perhaps lower in rev-vdW-DF2, r²SCAN+rVV10, optB88-vdW and RPBE. The precursor's carbon has no sink in the model's main runs, so any that stays shuts the face, and limits the growth by assumption. A lack of deposition by the precursor alone, or a window's upper end, is therefore no sign that it's stable. In the other limit, if its carbon can also become graphite with no barrier, which may be too easy, the precursor alone first goes on depositing at 625 °C in rev-vdW-DF2. Only bare C atoms and chains become graphite, so any other fragments can jam the face, and delay that by over 100 K. Near or below the simulated amounts of O*, DFT's layers rebuild the face or react, so their saturation is unsure, and a real face may go on reacting."}]}, {"quantity": "the lowest temperature at which the precursor by itself goes on depositing if its carbon can also become graphite with no barrier, in K", "methods_and_checks": ["Our own mean-field simulations of thermal ALD on one face of the film, every 25 °C from 50 to 650 °C, with rate constants from plane-wave DFT: rev-vdW-DF2's structures and vibrations, and each functional's single points. Doses are 10 Pa of the precursor for 2 s and 100 Pa of each co-reactant for 10 s. optB88-vdW is close kin to rev-vdW-DF2, and RPBE has no dispersion, which can give a molecule a false barrier to landing. The model has only the film's own surface and buries free carbon only where a quantity says so, so it can miss the decomposition that ends a real window. It assumes that by-products never return, so that an uphill cycle can run, that a dose of Si or B limits itself, and that just one layer of a compound film can react in a cycle, and mixes freely. It also assumes that H and a co-reactant's own species don't crowd the precursor's, though in DFT's layers they do. Many windows rest on that, so a note gives rev-vdW-DF2's value with shared crowding where it differs. Each cycle has its own list of steps, whose choice can change a carbon-bearing precursor's growth hundreds of times, and decide whether there is any. A full layer can jam, since a step's products need their whole size in it, which can give a false lack of growth. Growth can be very sensitive to those sizes: making one residue 7% smaller cut one cycle's a hundredfold, and giving fragments that differ only in H their own sizes, in place of one, moved some onsets by over 200 K, in several functionals alike. Growth counts as the film's where it's near its composition, the precursor doesn't go on depositing with its residues, and no one foreign solid stays favoured, with over one atom a nm² of its foreign elements on the face, through all the doses (in unlimited growth, the precursor's) of the last cycle, or of most of the last ones where they swing. One usually is after some dose, so a real film may be impure. Growth doesn't count as self-limited where a longer dose of the precursor, or of a co-reactant with Al or Zn, was found to raise the deposit steeply, to several layers. All four functionals put every checked deposition from a halide, a carbonyl or RuO4 too far uphill, by about half of its enthalpy's mean size, so a lack of growth, or etching, may be false even where they agree. This model missed our pass mark against published processes (70% of each outcome right, and temperatures within 50 K, better than guessing their median and 75% in order). So did an earlier version, whose cases guided its changes. It ran at its own doses, on flat faces, and is fitted to no case, but wasn't built blind to any. Growth counted, self-limited or not, at any temperature that the paper tried, unless one foreign solid stayed favoured. The figures are rev-vdW-DF2's. Its new cases are too few for a pass. Of 6 processes that grew the metal, it grew it in 3, but all of those are just old cases with one more dose. In 6 that grew an oxide or a nitride, it grew no metal, but nothing else either. For 7 precursors, its temperatures of decomposition were a mean 219 K from the published ones (42% of the absolute temperature; +162 K with its sign), or 120 K (23%; +40 K) if their carbon can become graphite, against 85 K for guessing their median. Many of the published ones are only upper bounds, and one is disputed. On the old cases, which are no test of the changes, it grew the metal in 19 of the 24 that did (RPBE in 4, and rev-vdW-DF2 in 2 if every adsorbate crowds every other), and wrongly in 3 of the 11 that didn't. It was off by 78 K (16%; +58 K) in 18 lowest reported temperatures of growth, against 47 K for guessing, and by 267 K (50%; +255 K) in 8 of decomposition, or 126 K (24%; +37 K) with graphite, against 86 K. Temperatures outside 50 to 650 °C count as those ends, and without graphite 9 of the 15 precursors didn't decompose below 650 °C. Most of the processes that grew the metal burn the ligands of Ru, Rh or Ir, and none confirms the model's growth from a chloride, or of a silicide or an aluminide. The model also missed our pass mark on published processes for Co, Cu, Ni, Pt, W and four nitrides, with no silicide or aluminide among them. They were listed beforehand, but the model was then changed after runs on closely related cycles, and a few weren't calculated. In rev-vdW-DF2 it grew the metal in 13 of 15 that did (7 if every adsorbate crowds every other, and 4 in RPBE), though two of those were only a Cu precursor's own decomposition. The count stayed at 13 until more of nitrogen's steps were added, which made it 14, but that came after these results had been seen, so the gain is no test. It grew the metal in just 2 of 12 more that had been set aside as poorer tests. It grew a conducting nitride in 2 of 10 that did, and only from 450 °C. Of 28 that gave an oxide, another nitride or nothing, it wrongly grew the conductor in 11 (4 with that crowding), and nothing in 14. With O₂ or O₃ as the only co-reactant, all 12 processes of Co, Cu, Ni and W really gave oxides, but it gave the metal in 7. It was off by a mean 122 K (23% of the absolute temperature; +89 K with its sign) in 11 lowest reported temperatures of growth, most of all on the nitrides, against 79 K for guessing their median. In 11 temperatures of decomposition, many only bounds and none on Cu or Ni, it was off by 264 K (51%; +264 K), or 135 K (26%; +84 K) with graphite, against 66 K. Those figures count as 650 °C the 2 that didn't grow below that, and the 7 that didn't decompose (1 with graphite)."], "members": [{"member": "Mo((CH3)3CN)2(N(CH3)2)2", "note": "No temperature can be given in RPBE. The precursor's carbon has no sink in the model's main runs, so any that stays shuts the face, and limits the growth by assumption. A lack of deposition by the precursor alone, or a window's upper end, is therefore no sign that it's stable. In the other limit, if its carbon can also become graphite with no barrier, which may be too easy, the precursor alone first goes on depositing at 550 °C in rev-vdW-DF2. Only bare C atoms and chains become graphite, so any other fragments can jam the face, and delay that by over 100 K.", "rev-vdW-DF2": 823.0, "r²SCAN+rVV10": 873.0, "optB88-vdW": 823.0}, {"member": "Mo((CH3)3CN)2Cl2", "note": "No temperature can be given in RPBE. With shared crowding, none. The precursor's carbon has no sink in the model's main runs, so any that stays shuts the face, and limits the growth by assumption. A lack of deposition by the precursor alone, or a window's upper end, is therefore no sign that it's stable. In the other limit, if its carbon can also become graphite with no barrier, which may be too easy, the precursor alone first goes on depositing at 625 °C in rev-vdW-DF2. Only bare C atoms and chains become graphite, so any other fragments can jam the face, and delay that by over 100 K.", "rev-vdW-DF2": 898.0, "r²SCAN+rVV10": 873.0, "optB88-vdW": 898.0}, {"member": "Mo(C6H6)(CO)3", "note": "At 350 °C in rev-vdW-DF2 the deposit rises in step with the precursor's dose, though the precursor alone deposits almost nothing. That run has only the shared steps, and may crowd the precursor's own O, N or Si differently, so either result may be false. The precursor's carbon has no sink in the model's main runs, so any that stays shuts the face, and limits the growth by assumption. A lack of deposition by the precursor alone, or a window's upper end, is therefore no sign that it's stable. In the other limit, if its carbon can also become graphite with no barrier, which may be too easy, the precursor alone first goes on depositing at 225 °C in rev-vdW-DF2. Only bare C atoms and chains become graphite, so any other fragments can jam the face, and delay that by over 100 K. Near or below the simulated amounts of O*, DFT's layers rebuild the face or react, so their saturation is unsure, and a real face may go on reacting.", "rev-vdW-DF2": 498.0, "r²SCAN+rVV10": 523.0, "optB88-vdW": 498.0, "RPBE": 373.0}, {"member": "Mo(C6H6)2", "note": "Perhaps lower in RPBE. The precursor's carbon has no sink in the model's main runs, so any that stays shuts the face, and limits the growth by assumption. A lack of deposition by the precursor alone, or a window's upper end, is therefore no sign that it's stable. In the other limit, if its carbon can also become graphite with no barrier, which may be too easy, the precursor alone first goes on depositing at 150 °C in rev-vdW-DF2. Only bare C atoms and chains become graphite, so any other fragments can jam the face, and delay that by over 100 K.", "rev-vdW-DF2": 423.0, "r²SCAN+rVV10": 423.0, "optB88-vdW": 423.0}, {"member": "Mo(CH2CHCH2)4", "note": "As the precursor lands, a ligand already lets go of much of its hold on the metal, so its binding includes that, and its first barriers aren't those of the whole molecule. Whether a search finds such a form is partly chance, and can make similar precursors' binding differ by over 2 eV. The precursor's carbon has no sink in the model's main runs, so any that stays shuts the face, and limits the growth by assumption. A lack of deposition by the precursor alone, or a window's upper end, is therefore no sign that it's stable. In the other limit, if its carbon can also become graphite with no barrier, which may be too easy, the precursor alone first goes on depositing at 225 °C in rev-vdW-DF2. Only bare C atoms and chains become graphite, so any other fragments can jam the face, and delay that by over 100 K.", "rev-vdW-DF2": 498.0, "r²SCAN+rVV10": 523.0, "optB88-vdW": 448.0, "RPBE": 448.0}, {"member": "Mo(CH2CHCH2)Cp(CO)2", "note": "With shared crowding, 748 K. As the precursor lands, a ligand already lets go of much of its hold on the metal, so its binding includes that, and its first barriers aren't those of the whole molecule. Whether a search finds such a form is partly chance, and can make similar precursors' binding differ by over 2 eV. The precursor's carbon has no sink in the model's main runs, so any that stays shuts the face, and limits the growth by assumption. A lack of deposition by the precursor alone, or a window's upper end, is therefore no sign that it's stable. In the other limit, if its carbon can also become graphite with no barrier, which may be too easy, the precursor alone first goes on depositing at 525 °C in rev-vdW-DF2. Only bare C atoms and chains become graphite, so any other fragments can jam the face, and delay that by over 100 K. Near or below the simulated amounts of O*, DFT's layers rebuild the face or react, so their saturation is unsure, and a real face may go on reacting.", "rev-vdW-DF2": 798.0, "r²SCAN+rVV10": 873.0, "optB88-vdW": 823.0}, {"member": "Mo(CH2CHCHCH2)3", "note": "As the precursor lands, a ligand already lets go of much of its hold on the metal, so its binding includes that, and its first barriers aren't those of the whole molecule. Whether a search finds such a form is partly chance, and can make similar precursors' binding differ by over 2 eV. The precursor's carbon has no sink in the model's main runs, so any that stays shuts the face, and limits the growth by assumption. A lack of deposition by the precursor alone, or a window's upper end, is therefore no sign that it's stable. In the other limit, if its carbon can also become graphite with no barrier, which may be too easy, the precursor alone first goes on depositing at 125 °C in rev-vdW-DF2. Only bare C atoms and chains become graphite, so any other fragments can jam the face, and delay that by over 100 K.", "rev-vdW-DF2": 398.0, "r²SCAN+rVV10": 423.0, "optB88-vdW": 348.0, "RPBE": 348.0}, {"member": "Mo(CO)6", "note": "Perhaps lower in RPBE. The precursor's carbon has no sink in the model's main runs, so any that stays shuts the face, and limits the growth by assumption. A lack of deposition by the precursor alone, or a window's upper end, is therefore no sign that it's stable. In the other limit, if its carbon can also become graphite with no barrier, which may be too easy, the precursor alone first goes on depositing at 125 °C in rev-vdW-DF2. Only bare C atoms and chains become graphite, so any other fragments can jam the face, and delay that by over 100 K. Near or below the simulated amounts of O*, DFT's layers rebuild the face or react, so their saturation is unsure, and a real face may go on reacting.", "rev-vdW-DF2": 398.0, "r²SCAN+rVV10": 423.0, "optB88-vdW": 398.0}, {"member": "Mo(N(CH3)2)4", "note": "No temperature can be given in RPBE. The precursor's carbon has no sink in the model's main runs, so any that stays shuts the face, and limits the growth by assumption. A lack of deposition by the precursor alone, or a window's upper end, is therefore no sign that it's stable. In the other limit, if its carbon can also become graphite with no barrier, which may be too easy, the precursor alone first goes on depositing at 525 °C in rev-vdW-DF2. Only bare C atoms and chains become graphite, so any other fragments can jam the face, and delay that by over 100 K.", "rev-vdW-DF2": 798.0, "r²SCAN+rVV10": 848.0, "optB88-vdW": 798.0}, {"member": "Mo(PhEt)2", "note": "No temperature can be given in RPBE. The precursor's carbon has no sink in the model's main runs, so any that stays shuts the face, and limits the growth by assumption. A lack of deposition by the precursor alone, or a window's upper end, is therefore no sign that it's stable. In the other limit, if its carbon can also become graphite with no barrier, which may be too easy, the precursor alone first goes on depositing at 200 °C in rev-vdW-DF2. Only bare C atoms and chains become graphite, so any other fragments can jam the face, and delay that by over 100 K.", "rev-vdW-DF2": 473.0, "r²SCAN+rVV10": 523.0, "optB88-vdW": 473.0}, {"member": "Mo(PhMe)2", "note": "No temperature can be given in RPBE. Its outcome depends on steps whose tops weren't found. The precursor's carbon has no sink in the model's main runs, so any that stays shuts the face, and limits the growth by assumption. A lack of deposition by the precursor alone, or a window's upper end, is therefore no sign that it's stable. In the other limit, if its carbon can also become graphite with no barrier, which may be too easy, the precursor alone first goes on depositing at 100 °C in rev-vdW-DF2. Only bare C atoms and chains become graphite, so any other fragments can jam the face, and delay that by over 100 K.", "rev-vdW-DF2": 373.0, "r²SCAN+rVV10": 373.0, "optB88-vdW": 373.0}, {"member": "Mo(acac)3", "note": "No temperature can be given in r²SCAN+rVV10 and RPBE. As the precursor lands, a ligand already lets go of much of its hold on the metal, so its binding includes that, and its first barriers aren't those of the whole molecule. Whether a search finds such a form is partly chance, and can make similar precursors' binding differ by over 2 eV. The precursor's carbon has no sink in the model's main runs, so any that stays shuts the face, and limits the growth by assumption. A lack of deposition by the precursor alone, or a window's upper end, is therefore no sign that it's stable. In the other limit, if its carbon can also become graphite with no barrier, which may be too easy, the precursor alone first goes on depositing at 625 °C in rev-vdW-DF2. Only bare C atoms and chains become graphite, so any other fragments can jam the face, and delay that by over 100 K. Near or below the simulated amounts of O*, DFT's layers rebuild the face or react, so their saturation is unsure, and a real face may go on reacting.", "rev-vdW-DF2": 898.0, "optB88-vdW": 898.0}, {"member": "MoCp(CO)2(NO)", "note": "The precursor's carbon has no sink in the model's main runs, so any that stays shuts the face, and limits the growth by assumption. A lack of deposition by the precursor alone, or a window's upper end, is therefore no sign that it's stable. In the other limit, if its carbon can also become graphite with no barrier, which may be too easy, the precursor alone first goes on depositing at 575 °C in rev-vdW-DF2. Only bare C atoms and chains become graphite, so any other fragments can jam the face, and delay that by over 100 K. Near or below the simulated amounts of O*, DFT's layers rebuild the face or react, so their saturation is unsure, and a real face may go on reacting.", "rev-vdW-DF2": 848.0, "r²SCAN+rVV10": 923.0, "optB88-vdW": 823.0, "RPBE": 873.0}, {"member": "MoCp2Cl2", "note": "As the precursor lands, a ligand already lets go of much of its hold on the metal, so its binding includes that, and its first barriers aren't those of the whole molecule. Whether a search finds such a form is partly chance, and can make similar precursors' binding differ by over 2 eV. The precursor's carbon has no sink in the model's main runs, so any that stays shuts the face, and limits the growth by assumption. A lack of deposition by the precursor alone, or a window's upper end, is therefore no sign that it's stable. In the other limit, if its carbon can also become graphite with no barrier, which may be too easy, the precursor alone first goes on depositing at 400 °C in rev-vdW-DF2. Only bare C atoms and chains become graphite, so any other fragments can jam the face, and delay that by over 100 K.", "rev-vdW-DF2": 673.0, "r²SCAN+rVV10": 548.0, "optB88-vdW": 673.0, "RPBE": 698.0}, {"member": "MoH2(EtCp)2", "note": "As the precursor lands, a ligand already lets go of much of its hold on the metal, so its binding includes that, and its first barriers aren't those of the whole molecule. Whether a search finds such a form is partly chance, and can make similar precursors' binding differ by over 2 eV. The precursor's carbon has no sink in the model's main runs, so any that stays shuts the face, and limits the growth by assumption. A lack of deposition by the precursor alone, or a window's upper end, is therefore no sign that it's stable. In the other limit, if its carbon can also become graphite with no barrier, which may be too easy, the precursor alone first goes on depositing at 200 °C in rev-vdW-DF2. Only bare C atoms and chains become graphite, so any other fragments can jam the face, and delay that by over 100 K.", "rev-vdW-DF2": 473.0, "r²SCAN+rVV10": 498.0, "optB88-vdW": 473.0, "RPBE": 423.0}, {"member": "MoH2Cp2", "note": "With shared crowding, 473 K. As the precursor lands, a ligand already lets go of much of its hold on the metal, so its binding includes that, and its first barriers aren't those of the whole molecule. Whether a search finds such a form is partly chance, and can make similar precursors' binding differ by over 2 eV. The precursor's carbon has no sink in the model's main runs, so any that stays shuts the face, and limits the growth by assumption. A lack of deposition by the precursor alone, or a window's upper end, is therefore no sign that it's stable. In the other limit, if its carbon can also become graphite with no barrier, which may be too easy, the precursor alone first goes on depositing at 75 °C in rev-vdW-DF2. Only bare C atoms and chains become graphite, so any other fragments can jam the face, and delay that by over 100 K.", "rev-vdW-DF2": 348.0, "r²SCAN+rVV10": 373.0, "optB88-vdW": 448.0, "RPBE": 373.0}, {"member": "MoHCp(CO)3", "note": "With shared crowding, 473 K. The precursor's carbon has no sink in the model's main runs, so any that stays shuts the face, and limits the growth by assumption. A lack of deposition by the precursor alone, or a window's upper end, is therefore no sign that it's stable. In the other limit, if its carbon can also become graphite with no barrier, which may be too easy, the precursor alone first goes on depositing at 250 °C in rev-vdW-DF2. Only bare C atoms and chains become graphite, so any other fragments can jam the face, and delay that by over 100 K. Near or below the simulated amounts of O*, DFT's layers rebuild the face or react, so their saturation is unsure, and a real face may go on reacting.", "rev-vdW-DF2": 523.0, "r²SCAN+rVV10": 548.0, "optB88-vdW": 498.0, "RPBE": 423.0}, {"member": "MoO2(acac)2", "note": "No temperature can be given in r²SCAN+rVV10 and RPBE. The precursor's carbon has no sink in the model's main runs, so any that stays shuts the face, and limits the growth by assumption. A lack of deposition by the precursor alone, or a window's upper end, is therefore no sign that it's stable. In the other limit, if its carbon can also become graphite with no barrier, which may be too easy, the precursor alone first goes on depositing at 625 °C in rev-vdW-DF2. Only bare C atoms and chains become graphite, so any other fragments can jam the face, and delay that by over 100 K. Near or below the simulated amounts of O*, DFT's layers rebuild the face or react, so their saturation is unsure, and a real face may go on reacting.", "rev-vdW-DF2": 898.0, "optB88-vdW": 898.0}]}, {"quantity": "the width of the film's window of self-limited growth up to 400 °C, in K (25 for each temperature in it)", "methods_and_checks": ["Our own mean-field simulations of thermal ALD on one face of the film, every 25 °C from 50 to 650 °C, with rate constants from plane-wave DFT: rev-vdW-DF2's structures and vibrations, and each functional's single points. Doses are 10 Pa of the precursor for 2 s and 100 Pa of each co-reactant for 10 s. optB88-vdW is close kin to rev-vdW-DF2, and RPBE has no dispersion, which can give a molecule a false barrier to landing. The model has only the film's own surface and buries free carbon only where a quantity says so, so it can miss the decomposition that ends a real window. It assumes that by-products never return, so that an uphill cycle can run, that a dose of Si or B limits itself, and that just one layer of a compound film can react in a cycle, and mixes freely. It also assumes that H and a co-reactant's own species don't crowd the precursor's, though in DFT's layers they do. Many windows rest on that, so a note gives rev-vdW-DF2's value with shared crowding where it differs. Each cycle has its own list of steps, whose choice can change a carbon-bearing precursor's growth hundreds of times, and decide whether there is any. A full layer can jam, since a step's products need their whole size in it, which can give a false lack of growth. Growth can be very sensitive to those sizes: making one residue 7% smaller cut one cycle's a hundredfold, and giving fragments that differ only in H their own sizes, in place of one, moved some onsets by over 200 K, in several functionals alike. Growth counts as the film's where it's near its composition, the precursor doesn't go on depositing with its residues, and no one foreign solid stays favoured, with over one atom a nm² of its foreign elements on the face, through all the doses (in unlimited growth, the precursor's) of the last cycle, or of most of the last ones where they swing. One usually is after some dose, so a real film may be impure. Growth doesn't count as self-limited where a longer dose of the precursor, or of a co-reactant with Al or Zn, was found to raise the deposit steeply, to several layers. All four functionals put every checked deposition from a halide, a carbonyl or RuO4 too far uphill, by about half of its enthalpy's mean size, so a lack of growth, or etching, may be false even where they agree. This model missed our pass mark against published processes (70% of each outcome right, and temperatures within 50 K, better than guessing their median and 75% in order). So did an earlier version, whose cases guided its changes. It ran at its own doses, on flat faces, and is fitted to no case, but wasn't built blind to any. Growth counted, self-limited or not, at any temperature that the paper tried, unless one foreign solid stayed favoured. The figures are rev-vdW-DF2's. Its new cases are too few for a pass. Of 6 processes that grew the metal, it grew it in 3, but all of those are just old cases with one more dose. In 6 that grew an oxide or a nitride, it grew no metal, but nothing else either. For 7 precursors, its temperatures of decomposition were a mean 219 K from the published ones (42% of the absolute temperature; +162 K with its sign), or 120 K (23%; +40 K) if their carbon can become graphite, against 85 K for guessing their median. Many of the published ones are only upper bounds, and one is disputed. On the old cases, which are no test of the changes, it grew the metal in 19 of the 24 that did (RPBE in 4, and rev-vdW-DF2 in 2 if every adsorbate crowds every other), and wrongly in 3 of the 11 that didn't. It was off by 78 K (16%; +58 K) in 18 lowest reported temperatures of growth, against 47 K for guessing, and by 267 K (50%; +255 K) in 8 of decomposition, or 126 K (24%; +37 K) with graphite, against 86 K. Temperatures outside 50 to 650 °C count as those ends, and without graphite 9 of the 15 precursors didn't decompose below 650 °C. Most of the processes that grew the metal burn the ligands of Ru, Rh or Ir, and none confirms the model's growth from a chloride, or of a silicide or an aluminide. The model also missed our pass mark on published processes for Co, Cu, Ni, Pt, W and four nitrides, with no silicide or aluminide among them. They were listed beforehand, but the model was then changed after runs on closely related cycles, and a few weren't calculated. In rev-vdW-DF2 it grew the metal in 13 of 15 that did (7 if every adsorbate crowds every other, and 4 in RPBE), though two of those were only a Cu precursor's own decomposition. The count stayed at 13 until more of nitrogen's steps were added, which made it 14, but that came after these results had been seen, so the gain is no test. It grew the metal in just 2 of 12 more that had been set aside as poorer tests. It grew a conducting nitride in 2 of 10 that did, and only from 450 °C. Of 28 that gave an oxide, another nitride or nothing, it wrongly grew the conductor in 11 (4 with that crowding), and nothing in 14. With O₂ or O₃ as the only co-reactant, all 12 processes of Co, Cu, Ni and W really gave oxides, but it gave the metal in 7. It was off by a mean 122 K (23% of the absolute temperature; +89 K with its sign) in 11 lowest reported temperatures of growth, most of all on the nitrides, against 79 K for guessing their median. In 11 temperatures of decomposition, many only bounds and none on Cu or Ni, it was off by 264 K (51%; +264 K), or 135 K (26%; +84 K) with graphite, against 66 K. Those figures count as 650 °C the 2 that didn't grow below that, and the 7 that didn't decompose (1 with graphite)."], "members": [{"member": "Mo((CH3)3CN)2(N(CH3)2)2", "note": "With O2 or O3 alone, all 12 checked published processes of Co, Cu, Ni and W gave oxides, which can't grow in these cycles, so the growth of metallic Mo is probably false. The precursor's carbon has no sink in the model's main runs, so any that stays shuts the face, and limits the growth by assumption. A lack of deposition by the precursor alone, or a window's upper end, is therefore no sign that it's stable. In the other limit, if its carbon can also become graphite with no barrier, which may be too easy, the precursor alone first goes on depositing at 550 °C in rev-vdW-DF2. Only bare C atoms and chains become graphite, so any other fragments can jam the face, and delay that by over 100 K. Near or below the simulated amounts of O*, DFT's layers rebuild the face or react, so their saturation is unsure, and a real face may go on reacting.", "rev-vdW-DF2": 0.0, "r²SCAN+rVV10": 0.0, "optB88-vdW": 0.0, "RPBE": 0.0}, {"member": "Mo((CH3)3CN)2Cl2", "note": "The precursor's carbon has no sink in the model's main runs, so any that stays shuts the face, and limits the growth by assumption. A lack of deposition by the precursor alone, or a window's upper end, is therefore no sign that it's stable. In the other limit, if its carbon can also become graphite with no barrier, which may be too easy, the precursor alone first goes on depositing at 625 °C in rev-vdW-DF2. Only bare C atoms and chains become graphite, so any other fragments can jam the face, and delay that by over 100 K. Near or below the simulated amounts of O*, DFT's layers rebuild the face or react, so their saturation is unsure, and a real face may go on reacting.", "rev-vdW-DF2": 0.0, "r²SCAN+rVV10": 0.0, "optB88-vdW": 0.0, "RPBE": 0.0}, {"member": "Mo(C6H6)(CO)3", "note": "With O2 or O3 alone, all 12 checked published processes of Co, Cu, Ni and W gave oxides, which can't grow in these cycles, so the growth of metallic Mo is probably false. At 350 °C in rev-vdW-DF2 the deposit rises in step with the precursor's dose, though the precursor alone deposits almost nothing. That run has only the shared steps, and may crowd the precursor's own O, N or Si differently, so either result may be false. The precursor's carbon has no sink in the model's main runs, so any that stays shuts the face, and limits the growth by assumption. A lack of deposition by the precursor alone, or a window's upper end, is therefore no sign that it's stable. In the other limit, if its carbon can also become graphite with no barrier, which may be too easy, the precursor alone first goes on depositing at 225 °C in rev-vdW-DF2. Only bare C atoms and chains become graphite, so any other fragments can jam the face, and delay that by over 100 K. Growth counts as self-limited at 650 °C in RPBE, though it's unlimited at a lower temperature. Only thresholds tell the two apart, so it may still rise in step with the dose. Near or below the simulated amounts of O*, DFT's layers rebuild the face or react, so their saturation is unsure, and a real face may go on reacting.", "rev-vdW-DF2": 0.0, "r²SCAN+rVV10": 0.0, "optB88-vdW": 0.0, "RPBE": 0.0}, {"member": "Mo(C6H6)2", "note": "With O2 or O3 alone, all 12 checked published processes of Co, Cu, Ni and W gave oxides, which can't grow in these cycles, so the growth of metallic Mo is probably false. The precursor's carbon has no sink in the model's main runs, so any that stays shuts the face, and limits the growth by assumption. A lack of deposition by the precursor alone, or a window's upper end, is therefore no sign that it's stable. In the other limit, if its carbon can also become graphite with no barrier, which may be too easy, the precursor alone first goes on depositing at 150 °C in rev-vdW-DF2. Only bare C atoms and chains become graphite, so any other fragments can jam the face, and delay that by over 100 K. Growth counts as self-limited at 525 to 650 °C in rev-vdW-DF2; 575 to 650 °C in r²SCAN+rVV10, though it's unlimited at a lower temperature. Only thresholds tell the two apart, so it may still rise in step with the dose. Growth counts as self-limited at 325 to 400 °C in RPBE, but may not be saturated, since at up to 100 K less the deposit rises steeply with a longer dose. Near or below the simulated amounts of O*, DFT's layers rebuild the face or react, so their saturation is unsure, and a real face may go on reacting.", "rev-vdW-DF2": 0.0, "r²SCAN+rVV10": 0.0, "optB88-vdW": 0.0, "RPBE": 0.0}, {"member": "Mo(CH2CHCH2)4", "note": "With shared crowding, 0 K. The precursor's own deposition leaves 0 K of rev-vdW-DF2's window if its carbon can also become graphite with no barrier. At 400 °C rev-vdW-DF2 favours solid C after Mo(CH2CHCH2)4, by 0.46 eV an atom; and MoO2 after O3, by 1.65 eV an atom. The model keeps such atoms on top, for another dose to remove, so a real film may be less pure, or that solid. With O2 or O3 alone, all 12 checked published processes of Co, Cu, Ni and W gave oxides, which can't grow in these cycles, so the growth of metallic Mo is probably false. As the precursor lands, a ligand already lets go of much of its hold on the metal, so its binding includes that, and its first barriers aren't those of the whole molecule. Whether a search finds such a form is partly chance, and can make similar precursors' binding differ by over 2 eV. The precursor's carbon has no sink in the model's main runs, so any that stays shuts the face, and limits the growth by assumption. A lack of deposition by the precursor alone, or a window's upper end, is therefore no sign that it's stable. In the other limit, if its carbon can also become graphite with no barrier, which may be too easy, the precursor alone first goes on depositing at 225 °C in rev-vdW-DF2. Only bare C atoms and chains become graphite, so any other fragments can jam the face, and delay that by over 100 K. Near or below the simulated amounts of O*, DFT's layers rebuild the face or react, so their saturation is unsure, and a real face may go on reacting.", "rev-vdW-DF2": 25.0, "r²SCAN+rVV10": 0.0, "optB88-vdW": 25.0, "RPBE": 75.0}, {"member": "Mo(CH2CHCH2)Cp(CO)2", "note": "With shared crowding, 0 K. At 400 °C rev-vdW-DF2 favours solid C after Mo(CH2CHCH2)Cp(CO)2, by 0.78 eV an atom; and MoO2 after O3, by 1.65 eV an atom. The model keeps such atoms on top, for another dose to remove, so a real film may be less pure, or that solid. With O2 or O3 alone, all 12 checked published processes of Co, Cu, Ni and W gave oxides, which can't grow in these cycles, so the growth of metallic Mo is probably false. As the precursor lands, a ligand already lets go of much of its hold on the metal, so its binding includes that, and its first barriers aren't those of the whole molecule. Whether a search finds such a form is partly chance, and can make similar precursors' binding differ by over 2 eV. The precursor's carbon has no sink in the model's main runs, so any that stays shuts the face, and limits the growth by assumption. A lack of deposition by the precursor alone, or a window's upper end, is therefore no sign that it's stable. In the other limit, if its carbon can also become graphite with no barrier, which may be too easy, the precursor alone first goes on depositing at 525 °C in rev-vdW-DF2. Only bare C atoms and chains become graphite, so any other fragments can jam the face, and delay that by over 100 K. Near or below the simulated amounts of O*, DFT's layers rebuild the face or react, so their saturation is unsure, and a real face may go on reacting.", "rev-vdW-DF2": 50.0, "r²SCAN+rVV10": 0.0, "optB88-vdW": 25.0, "RPBE": 100.0}, {"member": "Mo(CH2CHCHCH2)3", "note": "With O2 or O3 alone, all 12 checked published processes of Co, Cu, Ni and W gave oxides, which can't grow in these cycles, so the growth of metallic Mo is probably false. As the precursor lands, a ligand already lets go of much of its hold on the metal, so its binding includes that, and its first barriers aren't those of the whole molecule. Whether a search finds such a form is partly chance, and can make similar precursors' binding differ by over 2 eV. The precursor's carbon has no sink in the model's main runs, so any that stays shuts the face, and limits the growth by assumption. A lack of deposition by the precursor alone, or a window's upper end, is therefore no sign that it's stable. In the other limit, if its carbon can also become graphite with no barrier, which may be too easy, the precursor alone first goes on depositing at 125 °C in rev-vdW-DF2. Only bare C atoms and chains become graphite, so any other fragments can jam the face, and delay that by over 100 K. Near or below the simulated amounts of O*, DFT's layers rebuild the face or react, so their saturation is unsure, and a real face may go on reacting.", "rev-vdW-DF2": 0.0, "r²SCAN+rVV10": 0.0, "optB88-vdW": 0.0, "RPBE": 75.0}, {"member": "Mo(CO)6", "note": "With O2 or O3 alone, all 12 checked published processes of Co, Cu, Ni and W gave oxides, which can't grow in these cycles, so the growth of metallic Mo is probably false. The precursor's carbon has no sink in the model's main runs, so any that stays shuts the face, and limits the growth by assumption. A lack of deposition by the precursor alone, or a window's upper end, is therefore no sign that it's stable. In the other limit, if its carbon can also become graphite with no barrier, which may be too easy, the precursor alone first goes on depositing at 125 °C in rev-vdW-DF2. Only bare C atoms and chains become graphite, so any other fragments can jam the face, and delay that by over 100 K. Near or below the simulated amounts of O*, DFT's layers rebuild the face or react, so their saturation is unsure, and a real face may go on reacting.", "rev-vdW-DF2": 0.0, "r²SCAN+rVV10": 0.0, "optB88-vdW": 0.0, "RPBE": 0.0}, {"member": "Mo(N(CH3)2)4", "note": "With O2 or O3 alone, all 12 checked published processes of Co, Cu, Ni and W gave oxides, which can't grow in these cycles, so the growth of metallic Mo is probably false. The precursor's carbon has no sink in the model's main runs, so any that stays shuts the face, and limits the growth by assumption. A lack of deposition by the precursor alone, or a window's upper end, is therefore no sign that it's stable. In the other limit, if its carbon can also become graphite with no barrier, which may be too easy, the precursor alone first goes on depositing at 525 °C in rev-vdW-DF2. Only bare C atoms and chains become graphite, so any other fragments can jam the face, and delay that by over 100 K. Near or below the simulated amounts of O*, DFT's layers rebuild the face or react, so their saturation is unsure, and a real face may go on reacting.", "rev-vdW-DF2": 0.0, "r²SCAN+rVV10": 0.0, "optB88-vdW": 0.0, "RPBE": 0.0}, {"member": "Mo(PF3)6", "note": "Near or below the simulated amounts of O*, DFT's layers rebuild the face or react, so their saturation is unsure, and a real face may go on reacting.", "rev-vdW-DF2": 0.0, "r²SCAN+rVV10": 0.0, "optB88-vdW": 0.0, "RPBE": 0.0}, {"member": "Mo(PhEt)2", "note": "With shared crowding, 0 K. The precursor's own deposition leaves 0 K of rev-vdW-DF2's window if its carbon can also become graphite with no barrier. At 400 °C rev-vdW-DF2 favours solid MoC after Mo(PhEt)2, by 0.37 eV an atom; and MoO2 after O3, by 1.65 eV an atom. The model keeps such atoms on top, for another dose to remove, so a real film may be less pure, or that solid. With O2 or O3 alone, all 12 checked published processes of Co, Cu, Ni and W gave oxides, which can't grow in these cycles, so the growth of metallic Mo is probably false. The precursor's carbon has no sink in the model's main runs, so any that stays shuts the face, and limits the growth by assumption. A lack of deposition by the precursor alone, or a window's upper end, is therefore no sign that it's stable. In the other limit, if its carbon can also become graphite with no barrier, which may be too easy, the precursor alone first goes on depositing at 200 °C in rev-vdW-DF2. Only bare C atoms and chains become graphite, so any other fragments can jam the face, and delay that by over 100 K. Near or below the simulated amounts of O*, DFT's layers rebuild the face or react, so their saturation is unsure, and a real face may go on reacting.", "rev-vdW-DF2": 50.0, "r²SCAN+rVV10": 0.0, "optB88-vdW": 25.0, "RPBE": 0.0}, {"member": "Mo(PhMe)2", "note": "With shared crowding, 0 K. The precursor's own deposition leaves 0 K of rev-vdW-DF2's window if its carbon can also become graphite with no barrier. At 400 °C rev-vdW-DF2 favours solid C after Mo(PhMe)2, by 0.43 eV an atom; and MoO2 after O3, by 1.65 eV an atom. The model keeps such atoms on top, for another dose to remove, so a real film may be less pure, or that solid. Its outcome depends on steps whose tops weren't found. With O2 or O3 alone, all 12 checked published processes of Co, Cu, Ni and W gave oxides, which can't grow in these cycles, so the growth of metallic Mo is probably false. The precursor's carbon has no sink in the model's main runs, so any that stays shuts the face, and limits the growth by assumption. A lack of deposition by the precursor alone, or a window's upper end, is therefore no sign that it's stable. In the other limit, if its carbon can also become graphite with no barrier, which may be too easy, the precursor alone first goes on depositing at 100 °C in rev-vdW-DF2. Only bare C atoms and chains become graphite, so any other fragments can jam the face, and delay that by over 100 K. Near or below the simulated amounts of O*, DFT's layers rebuild the face or react, so their saturation is unsure, and a real face may go on reacting.", "rev-vdW-DF2": 50.0, "r²SCAN+rVV10": 0.0, "optB88-vdW": 50.0, "RPBE": 0.0}, {"member": "Mo(acac)3", "note": "With O2 or O3 alone, all 12 checked published processes of Co, Cu, Ni and W gave oxides, which can't grow in these cycles, so the growth of metallic Mo is probably false. As the precursor lands, a ligand already lets go of much of its hold on the metal, so its binding includes that, and its first barriers aren't those of the whole molecule. Whether a search finds such a form is partly chance, and can make similar precursors' binding differ by over 2 eV. The precursor's carbon has no sink in the model's main runs, so any that stays shuts the face, and limits the growth by assumption. A lack of deposition by the precursor alone, or a window's upper end, is therefore no sign that it's stable. In the other limit, if its carbon can also become graphite with no barrier, which may be too easy, the precursor alone first goes on depositing at 625 °C in rev-vdW-DF2. Only bare C atoms and chains become graphite, so any other fragments can jam the face, and delay that by over 100 K. Near or below the simulated amounts of O*, DFT's layers rebuild the face or react, so their saturation is unsure, and a real face may go on reacting.", "rev-vdW-DF2": 0.0, "r²SCAN+rVV10": 0.0, "optB88-vdW": 0.0, "RPBE": 50.0}, {"member": "MoCp(CO)2(NO)", "note": "With O2 or O3 alone, all 12 checked published processes of Co, Cu, Ni and W gave oxides, which can't grow in these cycles, so the growth of metallic Mo is probably false. The precursor's carbon has no sink in the model's main runs, so any that stays shuts the face, and limits the growth by assumption. A lack of deposition by the precursor alone, or a window's upper end, is therefore no sign that it's stable. In the other limit, if its carbon can also become graphite with no barrier, which may be too easy, the precursor alone first goes on depositing at 575 °C in rev-vdW-DF2. Only bare C atoms and chains become graphite, so any other fragments can jam the face, and delay that by over 100 K. At 275 and 450 °C in rev-vdW-DF2; 350 °C in r²SCAN+rVV10; 275 °C in optB88-vdW; 300 °C in RPBE the cycles don't settle, but swing, and their mean is given. Such swings need the model's uniform layer, and may not be real. Near or below the simulated amounts of O*, DFT's layers rebuild the face or react, so their saturation is unsure, and a real face may go on reacting.", "rev-vdW-DF2": 0.0, "r²SCAN+rVV10": 0.0, "optB88-vdW": 0.0, "RPBE": 0.0}, {"member": "MoCp2Cl2", "note": "As the precursor lands, a ligand already lets go of much of its hold on the metal, so its binding includes that, and its first barriers aren't those of the whole molecule. Whether a search finds such a form is partly chance, and can make similar precursors' binding differ by over 2 eV. The precursor's carbon has no sink in the model's main runs, so any that stays shuts the face, and limits the growth by assumption. A lack of deposition by the precursor alone, or a window's upper end, is therefore no sign that it's stable. In the other limit, if its carbon can also become graphite with no barrier, which may be too easy, the precursor alone first goes on depositing at 400 °C in rev-vdW-DF2. Only bare C atoms and chains become graphite, so any other fragments can jam the face, and delay that by over 100 K. Near or below the simulated amounts of O*, DFT's layers rebuild the face or react, so their saturation is unsure, and a real face may go on reacting.", "rev-vdW-DF2": 0.0, "r²SCAN+rVV10": 0.0, "optB88-vdW": 0.0, "RPBE": 0.0}, {"member": "MoH2(EtCp)2", "note": "With O2 or O3 alone, all 12 checked published processes of Co, Cu, Ni and W gave oxides, which can't grow in these cycles, so the growth of metallic Mo is probably false. As the precursor lands, a ligand already lets go of much of its hold on the metal, so its binding includes that, and its first barriers aren't those of the whole molecule. Whether a search finds such a form is partly chance, and can make similar precursors' binding differ by over 2 eV. The precursor's carbon has no sink in the model's main runs, so any that stays shuts the face, and limits the growth by assumption. A lack of deposition by the precursor alone, or a window's upper end, is therefore no sign that it's stable. In the other limit, if its carbon can also become graphite with no barrier, which may be too easy, the precursor alone first goes on depositing at 200 °C in rev-vdW-DF2. Only bare C atoms and chains become graphite, so any other fragments can jam the face, and delay that by over 100 K. At 175 °C in rev-vdW-DF2 the cycles don't settle, but swing, and their mean is given. Such swings need the model's uniform layer, and may not be real. Near or below the simulated amounts of O*, DFT's layers rebuild the face or react, so their saturation is unsure, and a real face may go on reacting.", "rev-vdW-DF2": 0.0, "r²SCAN+rVV10": 0.0, "optB88-vdW": 0.0, "RPBE": 0.0}, {"member": "MoH2Cp2", "note": "With shared crowding, 0 K. The precursor's own deposition leaves 0 K of rev-vdW-DF2's window if its carbon can also become graphite with no barrier. At 400 °C rev-vdW-DF2 favours solid C after MoH2Cp2, by 1.32 eV an atom; and MoO2 after O3, by 1.65 eV an atom. The model keeps such atoms on top, for another dose to remove, so a real film may be less pure, or that solid. With O2 or O3 alone, all 12 checked published processes of Co, Cu, Ni and W gave oxides, which can't grow in these cycles, so the growth of metallic Mo is probably false. As the precursor lands, a ligand already lets go of much of its hold on the metal, so its binding includes that, and its first barriers aren't those of the whole molecule. Whether a search finds such a form is partly chance, and can make similar precursors' binding differ by over 2 eV. The precursor's carbon has no sink in the model's main runs, so any that stays shuts the face, and limits the growth by assumption. A lack of deposition by the precursor alone, or a window's upper end, is therefore no sign that it's stable. In the other limit, if its carbon can also become graphite with no barrier, which may be too easy, the precursor alone first goes on depositing at 75 °C in rev-vdW-DF2. Only bare C atoms and chains become graphite, so any other fragments can jam the face, and delay that by over 100 K. Near or below the simulated amounts of O*, DFT's layers rebuild the face or react, so their saturation is unsure, and a real face may go on reacting.", "rev-vdW-DF2": 50.0, "r²SCAN+rVV10": 0.0, "optB88-vdW": 25.0, "RPBE": 125.0}, {"member": "MoHCp(CO)3", "note": "With shared crowding, 0 K. The precursor's own deposition leaves 0 K of rev-vdW-DF2's window if its carbon can also become graphite with no barrier. At 400 °C rev-vdW-DF2 favours solid C after MoHCp(CO)3, by 1.32 eV an atom; and MoO2 after O3, by 1.65 eV an atom. The model keeps such atoms on top, for another dose to remove, so a real film may be less pure, or that solid. With O2 or O3 alone, all 12 checked published processes of Co, Cu, Ni and W gave oxides, which can't grow in these cycles, so the growth of metallic Mo is probably false. The precursor's carbon has no sink in the model's main runs, so any that stays shuts the face, and limits the growth by assumption. A lack of deposition by the precursor alone, or a window's upper end, is therefore no sign that it's stable. In the other limit, if its carbon can also become graphite with no barrier, which may be too easy, the precursor alone first goes on depositing at 250 °C in rev-vdW-DF2. Only bare C atoms and chains become graphite, so any other fragments can jam the face, and delay that by over 100 K. Growth counts as self-limited at 250 to 650 °C in RPBE, though it's unlimited at a lower temperature. Only thresholds tell the two apart, so it may still rise in step with the dose. Near or below the simulated amounts of O*, DFT's layers rebuild the face or react, so their saturation is unsure, and a real face may go on reacting.", "rev-vdW-DF2": 50.0, "r²SCAN+rVV10": 0.0, "optB88-vdW": 25.0, "RPBE": 100.0}, {"member": "MoO2(acac)2", "note": "The precursor's carbon has no sink in the model's main runs, so any that stays shuts the face, and limits the growth by assumption. A lack of deposition by the precursor alone, or a window's upper end, is therefore no sign that it's stable. In the other limit, if its carbon can also become graphite with no barrier, which may be too easy, the precursor alone first goes on depositing at 625 °C in rev-vdW-DF2. Only bare C atoms and chains become graphite, so any other fragments can jam the face, and delay that by over 100 K. Near or below the simulated amounts of O*, DFT's layers rebuild the face or react, so their saturation is unsure, and a real face may go on reacting.", "rev-vdW-DF2": 0.0, "r²SCAN+rVV10": 0.0, "optB88-vdW": 0.0, "RPBE": 0.0}], "agreement": {"margin": 25.0, "all methods but RPBE": {"on_each_member's_sign": {"agree": 0, "disagree": 0, "too_close_to_tell": 19}, "on_each_pair's_order": {"agree": 0, "disagree": 0, "too_close_to_tell": 171}}, "all methods": {"on_each_member's_sign": {"agree": 0, "disagree": 0, "too_close_to_tell": 19}, "on_each_pair's_order": {"agree": 0, "disagree": 4, "too_close_to_tell": 167}}, "r²SCAN+rVV10 against rev-vdW-DF2": {"on_each_member's_sign": {"agree": 0, "disagree": 0, "too_close_to_tell": 19}, "on_each_pair's_order": {"agree": 0, "disagree": 0, "too_close_to_tell": 171}, "mean_difference": -14.5, "mean_absolute_difference_as_percent_of_the_mean_size": null, "mean_absolute_difference_in_changes_between_members_as_percent_of_their_mean_size": null}, "optB88-vdW against rev-vdW-DF2": {"on_each_member's_sign": {"agree": 1, "disagree": 0, "too_close_to_tell": 18}, "on_each_pair's_order": {"agree": 13, "disagree": 0, "too_close_to_tell": 158}, "mean_difference": -5.26, "mean_absolute_difference_as_percent_of_the_mean_size": null, "mean_absolute_difference_in_changes_between_members_as_percent_of_their_mean_size": null}, "RPBE against rev-vdW-DF2": {"on_each_member's_sign": {"agree": 3, "disagree": 0, "too_close_to_tell": 16}, "on_each_pair's_order": {"agree": 37, "disagree": 4, "too_close_to_tell": 130}, "mean_difference": 13.2, "mean_absolute_difference_as_percent_of_the_mean_size": null, "mean_absolute_difference_in_changes_between_members_as_percent_of_their_mean_size": null}}}]}